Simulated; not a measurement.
{"series": "Thermal ALD on Rh(111) with HCHO", "what_changes": "the metal's precursor", "about": "These values are gathered from the members' own records, and the series may have further members that aren't given here. A pair of members is compared in the methods that have both. The methods disagree on it if two put it in opposite orders, each by more than any stated margin, and it's otherwise too close to tell if one is within that margin. Signs are counted likewise. A percentage is null where the mean size is within the margin. Agreement between methods doesn't show that they're right.", "quantities": [{"quantity": "the lowest temperature at which the film grows, limited or not, in K", "methods_and_checks": ["Our own mean-field simulations of thermal ALD on one face of the film, every 25 °C from 50 to 650 °C, with rate constants from plane-wave DFT: rev-vdW-DF2's structures and vibrations, and each functional's single points. Doses are 10 Pa of the precursor for 2 s and 100 Pa of each co-reactant for 10 s. optB88-vdW is close kin to rev-vdW-DF2, and RPBE has no dispersion, which can give a molecule a false barrier to landing. The model has only the film's own surface and buries free carbon only where a quantity says so, so it can miss the decomposition that ends a real window. It assumes that by-products never return, so that an uphill cycle can run, that a dose of Si or B limits itself, and that just one layer of a compound film can react in a cycle, and mixes freely. It also assumes that H and a co-reactant's own species don't crowd the precursor's, though in DFT's layers they do. Many windows rest on that, so a note gives rev-vdW-DF2's value with shared crowding where it differs. Each cycle has its own list of steps, whose choice can change a carbon-bearing precursor's growth hundreds of times, and decide whether there is any. A full layer can jam, since a step's products need their whole size in it, which can give a false lack of growth. Growth can be very sensitive to those sizes: making one residue 7% smaller cut one cycle's a hundredfold, and giving fragments that differ only in H their own sizes, in place of one, moved some onsets by over 200 K, in several functionals alike. Growth counts as the film's where it's near its composition, the precursor doesn't go on depositing with its residues, and no one foreign solid stays favoured, with over one atom a nm² of its foreign elements on the face, through all the doses (in unlimited growth, the precursor's) of the last cycle, or of most of the last ones where they swing. One usually is after some dose, so a real film may be impure. Growth doesn't count as self-limited where a longer dose of the precursor, or of a co-reactant with Al or Zn, was found to raise the deposit steeply, to several layers. All four functionals put every checked deposition from a halide, a carbonyl or RuO4 too far uphill, by about half of its enthalpy's mean size, so a lack of growth, or etching, may be false even where they agree. This model missed our pass mark against published processes (70% of each outcome right, and temperatures within 50 K, better than guessing their median and 75% in order). So did an earlier version, whose cases guided its changes. It ran at its own doses, on flat faces, and is fitted to no case, but wasn't built blind to any. Growth counted, self-limited or not, at any temperature that the paper tried, unless one foreign solid stayed favoured. The figures are rev-vdW-DF2's. Its new cases are too few for a pass. Of 6 processes that grew the metal, it grew it in 3, but all of those are just old cases with one more dose. In 6 that grew an oxide or a nitride, it grew no metal, but nothing else either. For 7 precursors, its temperatures of decomposition were a mean 219 K from the published ones (42% of the absolute temperature; +162 K with its sign), or 120 K (23%; +40 K) if their carbon can become graphite, against 85 K for guessing their median. Many of the published ones are only upper bounds, and one is disputed. On the old cases, which are no test of the changes, it grew the metal in 19 of the 24 that did (RPBE in 4, and rev-vdW-DF2 in 2 if every adsorbate crowds every other), and wrongly in 3 of the 11 that didn't. It was off by 78 K (16%; +58 K) in 18 lowest reported temperatures of growth, against 47 K for guessing, and by 267 K (50%; +255 K) in 8 of decomposition, or 126 K (24%; +37 K) with graphite, against 86 K. Temperatures outside 50 to 650 °C count as those ends, and without graphite 9 of the 15 precursors didn't decompose below 650 °C. Most of the processes that grew the metal burn the ligands of Ru, Rh or Ir, and none confirms the model's growth from a chloride, or of a silicide or an aluminide. The model also missed our pass mark on published processes for Co, Cu, Ni, Pt, W and four nitrides, with no silicide or aluminide among them. They were listed beforehand, but the model was then changed after runs on closely related cycles, and a few weren't calculated. In rev-vdW-DF2 it grew the metal in 13 of 15 that did (7 if every adsorbate crowds every other, and 4 in RPBE), though two of those were only a Cu precursor's own decomposition. The count stayed at 13 until more of nitrogen's steps were added, which made it 14, but that came after these results had been seen, so the gain is no test. It grew the metal in just 2 of 12 more that had been set aside as poorer tests. It grew a conducting nitride in 2 of 10 that did, and only from 450 °C. Of 28 that gave an oxide, another nitride or nothing, it wrongly grew the conductor in 11 (4 with that crowding), and nothing in 14. With O₂ or O₃ as the only co-reactant, all 12 processes of Co, Cu, Ni and W really gave oxides, but it gave the metal in 7. It was off by a mean 122 K (23% of the absolute temperature; +89 K with its sign) in 11 lowest reported temperatures of growth, most of all on the nitrides, against 79 K for guessing their median. In 11 temperatures of decomposition, many only bounds and none on Cu or Ni, it was off by 264 K (51%; +264 K), or 135 K (26%; +84 K) with graphite, against 66 K. Those figures count as 650 °C the 2 that didn't grow below that, and the 7 that didn't decompose (1 with graphite)."], "members": [{"member": "Rh(C2H4)2(acac)", "note": "None up to 923 K in rev-vdW-DF2, r²SCAN+rVV10, optB88-vdW and RPBE. The cycles already deposit from 548 K in rev-vdW-DF2 (solid C), 523 K in r²SCAN+rVV10 (solid C) and 548 K in optB88-vdW (solid C), and only the favouring of that solid keeps this from counting. How much of it would form wasn't calculated. The precursor's carbon has no sink in the model's main runs, so any that stays shuts the face, and limits the growth by assumption. A lack of deposition by the precursor alone, or a window's upper end, is therefore no sign that it's stable. In the other limit, if its carbon can also become graphite with no barrier, which may be too easy, the precursor alone first goes on depositing at 150 °C in rev-vdW-DF2. Only bare C atoms and chains become graphite, so any other fragments can jam the face, and delay that by over 100 K."}, {"member": "Rh(C2H4)2Cp", "note": "None up to 923 K in rev-vdW-DF2, r²SCAN+rVV10, optB88-vdW and RPBE. The cycles already deposit from 873 K in optB88-vdW (solid C), and only the favouring of that solid keeps this from counting. How much of it would form wasn't calculated. The precursor's carbon has no sink in the model's main runs, so any that stays shuts the face, and limits the growth by assumption. A lack of deposition by the precursor alone, or a window's upper end, is therefore no sign that it's stable. In the other limit, if its carbon can also become graphite with no barrier, which may be too easy, the precursor alone first goes on depositing at 350 °C in rev-vdW-DF2. Only bare C atoms and chains become graphite, so any other fragments can jam the face, and delay that by over 100 K."}, {"member": "Rh(CH2CHCH2)(CO)2", "note": "None up to 923 K in rev-vdW-DF2, r²SCAN+rVV10, optB88-vdW and RPBE. The cycles already deposit from 373 K in rev-vdW-DF2 (solid C), 423 K in r²SCAN+rVV10 (solid C), 373 K in optB88-vdW (solid C) and 448 K in RPBE (solid C), and only the favouring of that solid keeps this from counting. How much of it would form wasn't calculated. The precursor's carbon has no sink in the model's main runs, so any that stays shuts the face, and limits the growth by assumption. A lack of deposition by the precursor alone, or a window's upper end, is therefore no sign that it's stable. In the other limit, if its carbon can also become graphite with no barrier, which may be too easy, the precursor alone first goes on depositing at 200 °C in rev-vdW-DF2. Only bare C atoms and chains become graphite, so any other fragments can jam the face, and delay that by over 100 K."}, {"member": "Rh(CH2CHCH2)3", "note": "None up to 923 K in rev-vdW-DF2, r²SCAN+rVV10, optB88-vdW and RPBE. The cycles already deposit from 398 K in rev-vdW-DF2 (solid C), 448 K in r²SCAN+rVV10 (solid C), 398 K in optB88-vdW (solid C) and 573 K in RPBE (solid C), and only the favouring of that solid keeps this from counting. How much of it would form wasn't calculated. As the precursor lands, a ligand already lets go of much of its hold on the metal, so its binding includes that, and its first barriers aren't those of the whole molecule. Whether a search finds such a form is partly chance, and can make similar precursors' binding differ by over 2 eV. The precursor's carbon has no sink in the model's main runs, so any that stays shuts the face, and limits the growth by assumption. A lack of deposition by the precursor alone, or a window's upper end, is therefore no sign that it's stable. In the other limit, if its carbon can also become graphite with no barrier, which may be too easy, the precursor alone first goes on depositing at 175 °C in rev-vdW-DF2. Only bare C atoms and chains become graphite, so any other fragments can jam the face, and delay that by over 100 K. Growth counts as self-limited at 650 °C in RPBE, though it's unlimited at a lower temperature. Only thresholds tell the two apart, so it may still rise in step with the dose. "}, {"member": "Rh(CH2CHCHCH2)Cp", "note": "None up to 923 K in rev-vdW-DF2, r²SCAN+rVV10, optB88-vdW and RPBE. The cycles already deposit from 698 K in rev-vdW-DF2 (solid C), 673 K in r²SCAN+rVV10 (solid C), 723 K in optB88-vdW (solid C) and 848 K in RPBE (solid C), and only the favouring of that solid keeps this from counting. How much of it would form wasn't calculated. As the precursor lands, a ligand already lets go of much of its hold on the metal, so its binding includes that, and its first barriers aren't those of the whole molecule. Whether a search finds such a form is partly chance, and can make similar precursors' binding differ by over 2 eV. The precursor's carbon has no sink in the model's main runs, so any that stays shuts the face, and limits the growth by assumption. A lack of deposition by the precursor alone, or a window's upper end, is therefore no sign that it's stable. In the other limit, if its carbon can also become graphite with no barrier, which may be too easy, the precursor alone first goes on depositing at 450 °C in rev-vdW-DF2. Only bare C atoms and chains become graphite, so any other fragments can jam the face, and delay that by over 100 K."}, {"member": "Rh(EtCp)(CO)2", "note": "None up to 923 K in rev-vdW-DF2, r²SCAN+rVV10, optB88-vdW and RPBE. The cycles already deposit from 373 K in rev-vdW-DF2 (solid C), 398 K in r²SCAN+rVV10 (solid C), 373 K in optB88-vdW (solid C) and 348 K in RPBE (solid C), and only the favouring of that solid keeps this from counting. How much of it would form wasn't calculated. The precursor's carbon has no sink in the model's main runs, so any that stays shuts the face, and limits the growth by assumption. A lack of deposition by the precursor alone, or a window's upper end, is therefore no sign that it's stable. In the other limit, if its carbon can also become graphite with no barrier, which may be too easy, the precursor alone first goes on depositing at 325 °C in rev-vdW-DF2. Only bare C atoms and chains become graphite, so any other fragments can jam the face, and delay that by over 100 K. Growth counts as self-limited at 125 °C in RPBE, though it's unlimited at a lower temperature. Only thresholds tell the two apart, so it may still rise in step with the dose. "}, {"member": "Rh(EtCp)(chd)", "note": "None up to 923 K in rev-vdW-DF2, r²SCAN+rVV10, optB88-vdW and RPBE. The cycles already deposit from 798 K in rev-vdW-DF2 (solid C), 473 K in r²SCAN+rVV10 (solid C) and 623 K in optB88-vdW (solid C), and only the favouring of that solid keeps this from counting. How much of it would form wasn't calculated. The precursor's carbon has no sink in the model's main runs, so any that stays shuts the face, and limits the growth by assumption. A lack of deposition by the precursor alone, or a window's upper end, is therefore no sign that it's stable. In the other limit, if its carbon can also become graphite with no barrier, which may be too easy, the precursor alone first goes on depositing at 325 °C in rev-vdW-DF2. Only bare C atoms and chains become graphite, so any other fragments can jam the face, and delay that by over 100 K. "}, {"member": "Rh(EtCp)(cod)", "note": "None up to 923 K in rev-vdW-DF2, r²SCAN+rVV10, optB88-vdW and RPBE. The precursor's carbon has no sink in the model's main runs, so any that stays shuts the face, and limits the growth by assumption. A lack of deposition by the precursor alone, or a window's upper end, is therefore no sign that it's stable. In the other limit, if its carbon can also become graphite with no barrier, which may be too easy, the precursor alone first goes on depositing at 325 °C in rev-vdW-DF2. Only bare C atoms and chains become graphite, so any other fragments can jam the face, and delay that by over 100 K."}, {"member": "Rh(Me-amd)(CO)2", "note": "None up to 923 K in rev-vdW-DF2, r²SCAN+rVV10 and optB88-vdW. The cycles already deposit from 548 K in rev-vdW-DF2 (solid C), 573 K in r²SCAN+rVV10 (solid C) and 548 K in optB88-vdW (solid C), and only the favouring of that solid keeps this from counting. How much of it would form wasn't calculated. The precursor's carbon has no sink in the model's main runs, so any that stays shuts the face, and limits the growth by assumption. A lack of deposition by the precursor alone, or a window's upper end, is therefore no sign that it's stable. In the other limit, if its carbon can also become graphite with no barrier, which may be too easy, the precursor alone first goes on depositing at 275 °C in rev-vdW-DF2. Only bare C atoms and chains become graphite, so any other fragments can jam the face, and delay that by over 100 K. Growth counts as self-limited at 150 to 325 °C in RPBE, though it's unlimited at a lower temperature. Only thresholds tell the two apart, so it may still rise in step with the dose.", "RPBE": 373.0}, {"member": "Rh(MeCp)(chd)", "note": "None up to 923 K in rev-vdW-DF2, r²SCAN+rVV10, optB88-vdW and RPBE. The cycles already deposit from 748 K in rev-vdW-DF2 (solid C), 898 K in r²SCAN+rVV10 (solid C) and 673 K in optB88-vdW (solid C), and only the favouring of that solid keeps this from counting. How much of it would form wasn't calculated. The precursor's carbon has no sink in the model's main runs, so any that stays shuts the face, and limits the growth by assumption. A lack of deposition by the precursor alone, or a window's upper end, is therefore no sign that it's stable. In the other limit, if its carbon can also become graphite with no barrier, which may be too easy, the precursor alone first goes on depositing at 375 °C in rev-vdW-DF2. Only bare C atoms and chains become graphite, so any other fragments can jam the face, and delay that by over 100 K."}, {"member": "Rh(acac)(CO)2", "note": "None up to 923 K in rev-vdW-DF2, r²SCAN+rVV10, optB88-vdW and RPBE. The cycles already deposit from 498 K in rev-vdW-DF2 (solid C), 523 K in r²SCAN+rVV10 (solid C) and 473 K in optB88-vdW (solid C), and only the favouring of that solid keeps this from counting. How much of it would form wasn't calculated. The precursor's carbon has no sink in the model's main runs, so any that stays shuts the face, and limits the growth by assumption. A lack of deposition by the precursor alone, or a window's upper end, is therefore no sign that it's stable. In the other limit, if its carbon can also become graphite with no barrier, which may be too easy, the precursor alone first goes on depositing at 150 °C in rev-vdW-DF2. Only bare C atoms and chains become graphite, so any other fragments can jam the face, and delay that by over 100 K. Near or below the simulated amounts of CHC*, DFT's layers rebuild the face or react, so their saturation is unsure, and a real face may go on reacting."}, {"member": "Rh(acac)(cod)", "note": "None up to 923 K in rev-vdW-DF2, r²SCAN+rVV10, optB88-vdW and RPBE. The precursor's carbon has no sink in the model's main runs, so any that stays shuts the face, and limits the growth by assumption. A lack of deposition by the precursor alone, or a window's upper end, is therefore no sign that it's stable. In the other limit, if its carbon can also become graphite with no barrier, which may be too easy, the precursor alone first goes on depositing at 375 °C in rev-vdW-DF2. Only bare C atoms and chains become graphite, so any other fragments can jam the face, and delay that by over 100 K."}, {"member": "Rh(acac)3", "note": "None up to 923 K in rev-vdW-DF2, r²SCAN+rVV10, optB88-vdW and RPBE. The cycles already deposit from 573 K in rev-vdW-DF2 (solid C), 548 K in r²SCAN+rVV10 (solid C) and 573 K in optB88-vdW (solid C), and only the favouring of that solid keeps this from counting. How much of it would form wasn't calculated. The precursor's carbon has no sink in the model's main runs, so any that stays shuts the face, and limits the growth by assumption. A lack of deposition by the precursor alone, or a window's upper end, is therefore no sign that it's stable. Only bare C atoms and chains become graphite, so any other fragments can jam the face, and delay that by over 100 K."}, {"member": "Rh(cod)Cp", "note": "None up to 923 K in rev-vdW-DF2, r²SCAN+rVV10, optB88-vdW and RPBE. The cycles already deposit from 898 K in optB88-vdW (solid C), and only the favouring of that solid keeps this from counting. How much of it would form wasn't calculated. The precursor's carbon has no sink in the model's main runs, so any that stays shuts the face, and limits the growth by assumption. A lack of deposition by the precursor alone, or a window's upper end, is therefore no sign that it's stable. In the other limit, if its carbon can also become graphite with no barrier, which may be too easy, the precursor alone first goes on depositing at 375 °C in rev-vdW-DF2. Only bare C atoms and chains become graphite, so any other fragments can jam the face, and delay that by over 100 K."}, {"member": "Rh(hfac)(CO)2", "note": "None up to 923 K in RPBE. The cycles already deposit from 523 K in rev-vdW-DF2 (solid C), 498 K in r²SCAN+rVV10 (solid C) and 498 K in optB88-vdW (solid C), and only the favouring of that solid keeps this from counting. How much of it would form wasn't calculated. The precursor's carbon has no sink in the model's main runs, so any that stays shuts the face, and limits the growth by assumption. A lack of deposition by the precursor alone, or a window's upper end, is therefore no sign that it's stable. In the other limit, if its carbon can also become graphite with no barrier, which may be too easy, the precursor alone still stops up to 650 °C in rev-vdW-DF2. Other residues, or fragments that don't reach bare C, can still shut the face, so that is no sign of stability either. ", "rev-vdW-DF2": 698.0, "r²SCAN+rVV10": 748.0, "optB88-vdW": 698.0}, {"member": "RhCl3", "note": "With shared crowding, 498 K. The model keeps such atoms on top, for another dose to remove, so a real film may be less pure, or that solid. In rev-vdW-DF2, if it is as volatile as RhI3, RhCl3's dose is over 10,000 times its vapour pressure at 50 to 575 °C, so it would probably just condense there. The model doesn't let it, so any growth there may be false.", "rev-vdW-DF2": 448.0, "r²SCAN+rVV10": 473.0, "optB88-vdW": 448.0, "RPBE": 398.0}, {"member": "RhCp(CO)2", "note": "None up to 923 K in rev-vdW-DF2, r²SCAN+rVV10, optB88-vdW and RPBE. The cycles already deposit from 898 K in rev-vdW-DF2 (solid C), 373 K in optB88-vdW (solid C) and 698 K in RPBE (solid C), and only the favouring of that solid keeps this from counting. How much of it would form wasn't calculated. The precursor's carbon has no sink in the model's main runs, so any that stays shuts the face, and limits the growth by assumption. A lack of deposition by the precursor alone, or a window's upper end, is therefore no sign that it's stable. In the other limit, if its carbon can also become graphite with no barrier, which may be too easy, the precursor alone first goes on depositing at 400 °C in rev-vdW-DF2. Only bare C atoms and chains become graphite, so any other fragments can jam the face, and delay that by over 100 K. "}, {"member": "RhF6", "note": "None up to 923 K in RPBE. With shared crowding, 773 K. The cycles already deposit from 398 K in r²SCAN+rVV10 (solid RhF3), and only the favouring of that solid keeps this from counting. How much of it would form wasn't calculated. At 375 °C rev-vdW-DF2 favours solid RhF3 after RhF6, by 0.71 eV an atom; and C after HCHO, by 0.30 eV an atom. The model keeps such atoms on top, for another dose to remove, so a real film may be less pure, or that solid. RhF4 or RhF5 leaves as fast as its vapour pressure in the model allows at 75 to 125 °C in rev-vdW-DF2; 150 to 200 °C in r²SCAN+rVV10; 125 to 175 °C in optB88-vdW. That rate is an upper bound, and the pressure can be several powers of ten off, so any etching, onset or end of growth there is unsure. At 125 °C in r²SCAN+rVV10 the cycles don't settle, but swing, and their mean is given. Such swings need the model's uniform layer, and may not be real. Up to 400 °C the film is etched as RhF4 in only some functionals (325 to 375 °C in RPBE), so that may be their error. Up to 400 °C the film is etched as RhF5 in only some functionals (400 °C in RPBE), so that may be their error. Near or below the simulated amounts of F*, DFT's layers rebuild the face or react, so their saturation is unsure, and a real face may go on reacting.", "rev-vdW-DF2": 398.0, "r²SCAN+rVV10": 423.0, "optB88-vdW": 448.0}, {"member": "RhH(CO)4", "note": "None up to 923 K in rev-vdW-DF2 and r²SCAN+rVV10. Perhaps lower in optB88-vdW and RPBE. With shared crowding, 348 K. The cycles already deposit from 348 K in rev-vdW-DF2 (solid C) and 373 K in r²SCAN+rVV10 (solid C), and only the favouring of that solid keeps this from counting. How much of it would form wasn't calculated. The precursor's carbon has no sink in the model's main runs, so any that stays shuts the face, and limits the growth by assumption. A lack of deposition by the precursor alone, or a window's upper end, is therefore no sign that it's stable. In the other limit, if its carbon can also become graphite with no barrier, which may be too easy, the precursor alone first goes on depositing at 75 °C in rev-vdW-DF2. Only bare C atoms and chains become graphite, so any other fragments can jam the face, and delay that by over 100 K.", "optB88-vdW": 323.0, "RPBE": 323.0}, {"member": "RhH(PF3)4", "note": "None up to 923 K in rev-vdW-DF2, r²SCAN+rVV10, optB88-vdW and RPBE. The cycles already deposit from 398 K in r²SCAN+rVV10 (solid C), and only the favouring of that solid keeps this from counting. How much of it would form wasn't calculated. Only thresholds tell the two apart, so it may still rise in step with the dose. "}, {"member": "[RhCl(CO)2]2", "note": "With shared crowding, 448 K. The precursor's carbon has no sink in the model's main runs, so any that stays shuts the face, and limits the growth by assumption. A lack of deposition by the precursor alone, or a window's upper end, is therefore no sign that it's stable. In the other limit, if its carbon can also become graphite with no barrier, which may be too easy, the precursor alone first goes on depositing at 250 °C in rev-vdW-DF2. Only bare C atoms and chains become graphite, so any other fragments can jam the face, and delay that by over 100 K. RhCl3 (which is assumed to be as volatile as RhI3) leaves as fast as its vapour pressure in the model allows at 475 to 650 °C in rev-vdW-DF2; 550 to 650 °C in r²SCAN+rVV10; 525 to 650 °C in optB88-vdW. That rate is an upper bound, and the pressure can be several powers of ten off, so any etching, onset or end of growth there is unsure.", "rev-vdW-DF2": 398.0, "r²SCAN+rVV10": 423.0, "optB88-vdW": 373.0, "RPBE": 398.0}, {"member": "[RhCl(PF3)2]2", "note": "With shared crowding, 448 K. RhCl3 (which is assumed to be as volatile as RhI3) leaves as fast as its vapour pressure in the model allows at 550 to 625 °C in r²SCAN+rVV10; 525 °C in optB88-vdW. That rate is an upper bound, and the pressure can be several powers of ten off, so any etching, onset or end of growth there is unsure.", "rev-vdW-DF2": 398.0, "r²SCAN+rVV10": 448.0, "optB88-vdW": 373.0, "RPBE": 398.0}], "agreement": {"margin": 25.0, "all methods but RPBE": {"on_each_member's_sign": {"agree": 5, "disagree": 0}, "on_each_pair's_order": {"agree": 5, "disagree": 0, "too_close_to_tell": 5}}, "all methods": {"on_each_member's_sign": {"agree": 6, "disagree": 0}, "on_each_pair's_order": {"agree": 7, "disagree": 0, "too_close_to_tell": 6}}, "rev-vdW-DF2 against optB88-vdW": {"on_each_member's_sign": {"agree": 5, "disagree": 0}, "on_each_pair's_order": {"agree": 6, "disagree": 0, "too_close_to_tell": 4}, "mean_difference": 0.0, "mean_absolute_difference_as_percent_of_the_mean_size": 4.3, "mean_absolute_difference_in_changes_between_members_as_percent_of_their_mean_size": 24.1}, "r²SCAN+rVV10 against optB88-vdW": {"on_each_member's_sign": {"agree": 5, "disagree": 0}, "on_each_pair's_order": {"agree": 5, "disagree": 0, "too_close_to_tell": 5}, "mean_difference": 35.0, "mean_absolute_difference_as_percent_of_the_mean_size": 9.6, "mean_absolute_difference_in_changes_between_members_as_percent_of_their_mean_size": 31.0}, "RPBE against optB88-vdW": {"on_each_member's_sign": {"agree": 4, "disagree": 0}, "on_each_pair's_order": {"agree": 3, "disagree": 0, "too_close_to_tell": 3}, "mean_difference": 0.0, "mean_absolute_difference_as_percent_of_the_mean_size": 6.6, "mean_absolute_difference_in_changes_between_members_as_percent_of_their_mean_size": 66.7}}}, {"quantity": "the lowest temperature at which the precursor by itself goes on depositing its metal, or a carbide, nitride, oxide or phosphide of it, in K", "methods_and_checks": ["Our own mean-field simulations of thermal ALD on one face of the film, every 25 °C from 50 to 650 °C, with rate constants from plane-wave DFT: rev-vdW-DF2's structures and vibrations, and each functional's single points. Doses are 10 Pa of the precursor for 2 s and 100 Pa of each co-reactant for 10 s. optB88-vdW is close kin to rev-vdW-DF2, and RPBE has no dispersion, which can give a molecule a false barrier to landing. The model has only the film's own surface and buries free carbon only where a quantity says so, so it can miss the decomposition that ends a real window. It assumes that by-products never return, so that an uphill cycle can run, that a dose of Si or B limits itself, and that just one layer of a compound film can react in a cycle, and mixes freely. It also assumes that H and a co-reactant's own species don't crowd the precursor's, though in DFT's layers they do. Many windows rest on that, so a note gives rev-vdW-DF2's value with shared crowding where it differs. Each cycle has its own list of steps, whose choice can change a carbon-bearing precursor's growth hundreds of times, and decide whether there is any. A full layer can jam, since a step's products need their whole size in it, which can give a false lack of growth. Growth can be very sensitive to those sizes: making one residue 7% smaller cut one cycle's a hundredfold, and giving fragments that differ only in H their own sizes, in place of one, moved some onsets by over 200 K, in several functionals alike. Growth counts as the film's where it's near its composition, the precursor doesn't go on depositing with its residues, and no one foreign solid stays favoured, with over one atom a nm² of its foreign elements on the face, through all the doses (in unlimited growth, the precursor's) of the last cycle, or of most of the last ones where they swing. One usually is after some dose, so a real film may be impure. Growth doesn't count as self-limited where a longer dose of the precursor, or of a co-reactant with Al or Zn, was found to raise the deposit steeply, to several layers. All four functionals put every checked deposition from a halide, a carbonyl or RuO4 too far uphill, by about half of its enthalpy's mean size, so a lack of growth, or etching, may be false even where they agree. This model missed our pass mark against published processes (70% of each outcome right, and temperatures within 50 K, better than guessing their median and 75% in order). So did an earlier version, whose cases guided its changes. It ran at its own doses, on flat faces, and is fitted to no case, but wasn't built blind to any. Growth counted, self-limited or not, at any temperature that the paper tried, unless one foreign solid stayed favoured. The figures are rev-vdW-DF2's. Its new cases are too few for a pass. Of 6 processes that grew the metal, it grew it in 3, but all of those are just old cases with one more dose. In 6 that grew an oxide or a nitride, it grew no metal, but nothing else either. For 7 precursors, its temperatures of decomposition were a mean 219 K from the published ones (42% of the absolute temperature; +162 K with its sign), or 120 K (23%; +40 K) if their carbon can become graphite, against 85 K for guessing their median. Many of the published ones are only upper bounds, and one is disputed. On the old cases, which are no test of the changes, it grew the metal in 19 of the 24 that did (RPBE in 4, and rev-vdW-DF2 in 2 if every adsorbate crowds every other), and wrongly in 3 of the 11 that didn't. It was off by 78 K (16%; +58 K) in 18 lowest reported temperatures of growth, against 47 K for guessing, and by 267 K (50%; +255 K) in 8 of decomposition, or 126 K (24%; +37 K) with graphite, against 86 K. Temperatures outside 50 to 650 °C count as those ends, and without graphite 9 of the 15 precursors didn't decompose below 650 °C. Most of the processes that grew the metal burn the ligands of Ru, Rh or Ir, and none confirms the model's growth from a chloride, or of a silicide or an aluminide. The model also missed our pass mark on published processes for Co, Cu, Ni, Pt, W and four nitrides, with no silicide or aluminide among them. They were listed beforehand, but the model was then changed after runs on closely related cycles, and a few weren't calculated. In rev-vdW-DF2 it grew the metal in 13 of 15 that did (7 if every adsorbate crowds every other, and 4 in RPBE), though two of those were only a Cu precursor's own decomposition. The count stayed at 13 until more of nitrogen's steps were added, which made it 14, but that came after these results had been seen, so the gain is no test. It grew the metal in just 2 of 12 more that had been set aside as poorer tests. It grew a conducting nitride in 2 of 10 that did, and only from 450 °C. Of 28 that gave an oxide, another nitride or nothing, it wrongly grew the conductor in 11 (4 with that crowding), and nothing in 14. With O₂ or O₃ as the only co-reactant, all 12 processes of Co, Cu, Ni and W really gave oxides, but it gave the metal in 7. It was off by a mean 122 K (23% of the absolute temperature; +89 K with its sign) in 11 lowest reported temperatures of growth, most of all on the nitrides, against 79 K for guessing their median. In 11 temperatures of decomposition, many only bounds and none on Cu or Ni, it was off by 264 K (51%; +264 K), or 135 K (26%; +84 K) with graphite, against 66 K. Those figures count as 650 °C the 2 that didn't grow below that, and the 7 that didn't decompose (1 with graphite)."], "members": [{"member": "Rh(C2H4)2(acac)", "note": "No temperature can be given in rev-vdW-DF2, r²SCAN+rVV10, optB88-vdW and RPBE. The precursor's carbon has no sink in the model's main runs, so any that stays shuts the face, and limits the growth by assumption. A lack of deposition by the precursor alone, or a window's upper end, is therefore no sign that it's stable. In the other limit, if its carbon can also become graphite with no barrier, which may be too easy, the precursor alone first goes on depositing at 150 °C in rev-vdW-DF2. Only bare C atoms and chains become graphite, so any other fragments can jam the face, and delay that by over 100 K."}, {"member": "Rh(C2H4)2Cp", "note": "No temperature can be given in rev-vdW-DF2, r²SCAN+rVV10, optB88-vdW and RPBE. The precursor's carbon has no sink in the model's main runs, so any that stays shuts the face, and limits the growth by assumption. A lack of deposition by the precursor alone, or a window's upper end, is therefore no sign that it's stable. In the other limit, if its carbon can also become graphite with no barrier, which may be too easy, the precursor alone first goes on depositing at 350 °C in rev-vdW-DF2. Only bare C atoms and chains become graphite, so any other fragments can jam the face, and delay that by over 100 K."}, {"member": "Rh(CH2CHCH2)(CO)2", "note": "With shared crowding, 473 K. The precursor's carbon has no sink in the model's main runs, so any that stays shuts the face, and limits the growth by assumption. A lack of deposition by the precursor alone, or a window's upper end, is therefore no sign that it's stable. In the other limit, if its carbon can also become graphite with no barrier, which may be too easy, the precursor alone first goes on depositing at 200 °C in rev-vdW-DF2. Only bare C atoms and chains become graphite, so any other fragments can jam the face, and delay that by over 100 K.", "rev-vdW-DF2": 498.0, "r²SCAN+rVV10": 498.0, "optB88-vdW": 473.0, "RPBE": 473.0}, {"member": "Rh(CH2CHCH2)3", "note": "No temperature can be given in RPBE. With shared crowding, 698 K. As the precursor lands, a ligand already lets go of much of its hold on the metal, so its binding includes that, and its first barriers aren't those of the whole molecule. Whether a search finds such a form is partly chance, and can make similar precursors' binding differ by over 2 eV. The precursor's carbon has no sink in the model's main runs, so any that stays shuts the face, and limits the growth by assumption. A lack of deposition by the precursor alone, or a window's upper end, is therefore no sign that it's stable. In the other limit, if its carbon can also become graphite with no barrier, which may be too easy, the precursor alone first goes on depositing at 175 °C in rev-vdW-DF2. Only bare C atoms and chains become graphite, so any other fragments can jam the face, and delay that by over 100 K.", "rev-vdW-DF2": 673.0, "r²SCAN+rVV10": 698.0, "optB88-vdW": 573.0}, {"member": "Rh(CH2CHCHCH2)Cp", "note": "No temperature can be given in RPBE. As the precursor lands, a ligand already lets go of much of its hold on the metal, so its binding includes that, and its first barriers aren't those of the whole molecule. Whether a search finds such a form is partly chance, and can make similar precursors' binding differ by over 2 eV. The precursor's carbon has no sink in the model's main runs, so any that stays shuts the face, and limits the growth by assumption. A lack of deposition by the precursor alone, or a window's upper end, is therefore no sign that it's stable. In the other limit, if its carbon can also become graphite with no barrier, which may be too easy, the precursor alone first goes on depositing at 450 °C in rev-vdW-DF2. Only bare C atoms and chains become graphite, so any other fragments can jam the face, and delay that by over 100 K.", "rev-vdW-DF2": 823.0, "r²SCAN+rVV10": 848.0, "optB88-vdW": 798.0}, {"member": "Rh(EtCp)(CO)2", "note": "With shared crowding, 673 K. The precursor's carbon has no sink in the model's main runs, so any that stays shuts the face, and limits the growth by assumption. A lack of deposition by the precursor alone, or a window's upper end, is therefore no sign that it's stable. In the other limit, if its carbon can also become graphite with no barrier, which may be too easy, the precursor alone first goes on depositing at 325 °C in rev-vdW-DF2. Only bare C atoms and chains become graphite, so any other fragments can jam the face, and delay that by over 100 K.", "rev-vdW-DF2": 773.0, "r²SCAN+rVV10": 823.0, "optB88-vdW": 673.0, "RPBE": 348.0}, {"member": "Rh(EtCp)(chd)", "note": "No temperature can be given in rev-vdW-DF2, r²SCAN+rVV10, optB88-vdW and RPBE. The precursor's carbon has no sink in the model's main runs, so any that stays shuts the face, and limits the growth by assumption. A lack of deposition by the precursor alone, or a window's upper end, is therefore no sign that it's stable. In the other limit, if its carbon can also become graphite with no barrier, which may be too easy, the precursor alone first goes on depositing at 325 °C in rev-vdW-DF2. Only bare C atoms and chains become graphite, so any other fragments can jam the face, and delay that by over 100 K."}, {"member": "Rh(EtCp)(cod)", "note": "No temperature can be given in rev-vdW-DF2, r²SCAN+rVV10, optB88-vdW and RPBE. The precursor's carbon has no sink in the model's main runs, so any that stays shuts the face, and limits the growth by assumption. A lack of deposition by the precursor alone, or a window's upper end, is therefore no sign that it's stable. In the other limit, if its carbon can also become graphite with no barrier, which may be too easy, the precursor alone first goes on depositing at 325 °C in rev-vdW-DF2. Only bare C atoms and chains become graphite, so any other fragments can jam the face, and delay that by over 100 K."}, {"member": "Rh(Me-amd)(CO)2", "note": "The precursor's carbon has no sink in the model's main runs, so any that stays shuts the face, and limits the growth by assumption. A lack of deposition by the precursor alone, or a window's upper end, is therefore no sign that it's stable. In the other limit, if its carbon can also become graphite with no barrier, which may be too easy, the precursor alone first goes on depositing at 275 °C in rev-vdW-DF2. Only bare C atoms and chains become graphite, so any other fragments can jam the face, and delay that by over 100 K.", "rev-vdW-DF2": 548.0, "r²SCAN+rVV10": 573.0, "optB88-vdW": 548.0, "RPBE": 373.0}, {"member": "Rh(MeCp)(chd)", "note": "No temperature can be given in rev-vdW-DF2, r²SCAN+rVV10 and RPBE. The precursor's carbon has no sink in the model's main runs, so any that stays shuts the face, and limits the growth by assumption. A lack of deposition by the precursor alone, or a window's upper end, is therefore no sign that it's stable. In the other limit, if its carbon can also become graphite with no barrier, which may be too easy, the precursor alone first goes on depositing at 375 °C in rev-vdW-DF2. Only bare C atoms and chains become graphite, so any other fragments can jam the face, and delay that by over 100 K.", "optB88-vdW": 848.0}, {"member": "Rh(acac)(CO)2", "note": "No temperature can be given in RPBE. The precursor's carbon has no sink in the model's main runs, so any that stays shuts the face, and limits the growth by assumption. A lack of deposition by the precursor alone, or a window's upper end, is therefore no sign that it's stable. In the other limit, if its carbon can also become graphite with no barrier, which may be too easy, the precursor alone first goes on depositing at 150 °C in rev-vdW-DF2. Only bare C atoms and chains become graphite, so any other fragments can jam the face, and delay that by over 100 K. Near or below the simulated amounts of CHC*, DFT's layers rebuild the face or react, so their saturation is unsure, and a real face may go on reacting.", "rev-vdW-DF2": 523.0, "r²SCAN+rVV10": 548.0, "optB88-vdW": 473.0}, {"member": "Rh(acac)(cod)", "note": "No temperature can be given in rev-vdW-DF2, r²SCAN+rVV10, optB88-vdW and RPBE. The precursor's carbon has no sink in the model's main runs, so any that stays shuts the face, and limits the growth by assumption. A lack of deposition by the precursor alone, or a window's upper end, is therefore no sign that it's stable. In the other limit, if its carbon can also become graphite with no barrier, which may be too easy, the precursor alone first goes on depositing at 375 °C in rev-vdW-DF2. Only bare C atoms and chains become graphite, so any other fragments can jam the face, and delay that by over 100 K."}, {"member": "Rh(acac)3", "note": "No temperature can be given in rev-vdW-DF2, r²SCAN+rVV10, optB88-vdW and RPBE. The precursor's carbon has no sink in the model's main runs, so any that stays shuts the face, and limits the growth by assumption. A lack of deposition by the precursor alone, or a window's upper end, is therefore no sign that it's stable. Only bare C atoms and chains become graphite, so any other fragments can jam the face, and delay that by over 100 K."}, {"member": "Rh(cod)Cp", "note": "No temperature can be given in rev-vdW-DF2, r²SCAN+rVV10, optB88-vdW and RPBE. The precursor's carbon has no sink in the model's main runs, so any that stays shuts the face, and limits the growth by assumption. A lack of deposition by the precursor alone, or a window's upper end, is therefore no sign that it's stable. In the other limit, if its carbon can also become graphite with no barrier, which may be too easy, the precursor alone first goes on depositing at 375 °C in rev-vdW-DF2. Only bare C atoms and chains become graphite, so any other fragments can jam the face, and delay that by over 100 K."}, {"member": "Rh(hfac)(CO)2", "note": "No temperature can be given in rev-vdW-DF2, r²SCAN+rVV10, optB88-vdW and RPBE. The precursor's carbon has no sink in the model's main runs, so any that stays shuts the face, and limits the growth by assumption. A lack of deposition by the precursor alone, or a window's upper end, is therefore no sign that it's stable. In the other limit, if its carbon can also become graphite with no barrier, which may be too easy, the precursor alone still stops up to 650 °C in rev-vdW-DF2. Other residues, or fragments that don't reach bare C, can still shut the face, so that is no sign of stability either."}, {"member": "RhCl3", "note": "In rev-vdW-DF2, if it is as volatile as RhI3, RhCl3's dose is over 10,000 times its vapour pressure at 50 to 575 °C, so it would probably just condense there. The model doesn't let it, so any growth there may be false.", "rev-vdW-DF2": 523.0, "r²SCAN+rVV10": 573.0, "optB88-vdW": 523.0, "RPBE": 423.0}, {"member": "RhCp(CO)2", "note": "No temperature can be given in rev-vdW-DF2, r²SCAN+rVV10, optB88-vdW and RPBE. The precursor's carbon has no sink in the model's main runs, so any that stays shuts the face, and limits the growth by assumption. A lack of deposition by the precursor alone, or a window's upper end, is therefore no sign that it's stable. In the other limit, if its carbon can also become graphite with no barrier, which may be too easy, the precursor alone first goes on depositing at 400 °C in rev-vdW-DF2. Only bare C atoms and chains become graphite, so any other fragments can jam the face, and delay that by over 100 K."}, {"member": "RhF6", "note": "None up to 923 K in rev-vdW-DF2, r²SCAN+rVV10, optB88-vdW and RPBE. RhF4 or RhF5 leaves as fast as its vapour pressure in the model allows at 100 °C in rev-vdW-DF2; 150 °C in r²SCAN+rVV10; 150 °C in optB88-vdW. That rate is an upper bound, and the pressure can be several powers of ten off, so any etching, onset or end of growth there is unsure. Near or below the simulated amounts of F*, DFT's layers rebuild the face or react, so their saturation is unsure, and a real face may go on reacting."}, {"member": "RhH(CO)4", "note": "Perhaps lower in optB88-vdW and RPBE. The precursor's carbon has no sink in the model's main runs, so any that stays shuts the face, and limits the growth by assumption. A lack of deposition by the precursor alone, or a window's upper end, is therefore no sign that it's stable. In the other limit, if its carbon can also become graphite with no barrier, which may be too easy, the precursor alone first goes on depositing at 75 °C in rev-vdW-DF2. Only bare C atoms and chains become graphite, so any other fragments can jam the face, and delay that by over 100 K.", "rev-vdW-DF2": 348.0, "r²SCAN+rVV10": 373.0, "optB88-vdW": 323.0, "RPBE": 323.0}, {"member": "RhH(PF3)4", "note": "None up to 923 K in RPBE. Perhaps lower in rev-vdW-DF2, r²SCAN+rVV10 and optB88-vdW.", "rev-vdW-DF2": 323.0, "r²SCAN+rVV10": 323.0, "optB88-vdW": 323.0}, {"member": "[RhCl(CO)2]2", "note": "The precursor's carbon has no sink in the model's main runs, so any that stays shuts the face, and limits the growth by assumption. A lack of deposition by the precursor alone, or a window's upper end, is therefore no sign that it's stable. In the other limit, if its carbon can also become graphite with no barrier, which may be too easy, the precursor alone first goes on depositing at 250 °C in rev-vdW-DF2. Only bare C atoms and chains become graphite, so any other fragments can jam the face, and delay that by over 100 K. RhCl3 (which is assumed to be as volatile as RhI3) leaves as fast as its vapour pressure in the model allows at 475 to 650 °C in rev-vdW-DF2; 550 to 650 °C in r²SCAN+rVV10; 525 to 650 °C in optB88-vdW. That rate is an upper bound, and the pressure can be several powers of ten off, so any etching, onset or end of growth there is unsure.", "rev-vdW-DF2": 523.0, "r²SCAN+rVV10": 573.0, "optB88-vdW": 523.0, "RPBE": 423.0}, {"member": "[RhCl(PF3)2]2", "note": "RhCl3 (which is assumed to be as volatile as RhI3) leaves as fast as its vapour pressure in the model allows at 550 to 625 °C in r²SCAN+rVV10; 525 °C in optB88-vdW. That rate is an upper bound, and the pressure can be several powers of ten off, so any etching, onset or end of growth there is unsure.", "rev-vdW-DF2": 648.0, "r²SCAN+rVV10": 698.0, "optB88-vdW": 623.0, "RPBE": 548.0}], "agreement": {"margin": 25.0, "all methods but RPBE": {"on_each_member's_sign": {"agree": 11, "disagree": 0}, "on_each_pair's_order": {"agree": 42, "disagree": 0, "too_close_to_tell": 13}}, "all methods": {"on_each_member's_sign": {"agree": 11, "disagree": 0}, "on_each_pair's_order": {"agree": 35, "disagree": 7, "too_close_to_tell": 13}}, "rev-vdW-DF2 against optB88-vdW": {"on_each_member's_sign": {"agree": 11, "disagree": 0}, "on_each_pair's_order": {"agree": 43, "disagree": 0, "too_close_to_tell": 12}, "mean_difference": 31.8, "mean_absolute_difference_as_percent_of_the_mean_size": 6.0, "mean_absolute_difference_in_changes_between_members_as_percent_of_their_mean_size": 24.7}, "r²SCAN+rVV10 against optB88-vdW": {"on_each_member's_sign": {"agree": 11, "disagree": 0}, "on_each_pair's_order": {"agree": 44, "disagree": 0, "too_close_to_tell": 11}, "mean_difference": 61.4, "mean_absolute_difference_as_percent_of_the_mean_size": 11.5, "mean_absolute_difference_in_changes_between_members_as_percent_of_their_mean_size": 30.3}, "RPBE against optB88-vdW": {"on_each_member's_sign": {"agree": 7, "disagree": 0}, "on_each_pair's_order": {"agree": 9, "disagree": 7, "too_close_to_tell": 5}, "mean_difference": -111.0, "mean_absolute_difference_as_percent_of_the_mean_size": 21.0, "mean_absolute_difference_in_changes_between_members_as_percent_of_their_mean_size": 98.2}}}, {"quantity": "the lowest temperature at which one dose of the precursor by itself leaves a C atom a nm² in broken ligands, in K", "methods_and_checks": ["Our own mean-field simulations of thermal ALD on one face of the film, every 25 °C from 50 to 650 °C, with rate constants from plane-wave DFT: rev-vdW-DF2's structures and vibrations, and each functional's single points. Doses are 10 Pa of the precursor for 2 s and 100 Pa of each co-reactant for 10 s. optB88-vdW is close kin to rev-vdW-DF2, and RPBE has no dispersion, which can give a molecule a false barrier to landing. The model has only the film's own surface and buries free carbon only where a quantity says so, so it can miss the decomposition that ends a real window. It assumes that by-products never return, so that an uphill cycle can run, that a dose of Si or B limits itself, and that just one layer of a compound film can react in a cycle, and mixes freely. It also assumes that H and a co-reactant's own species don't crowd the precursor's, though in DFT's layers they do. Many windows rest on that, so a note gives rev-vdW-DF2's value with shared crowding where it differs. Each cycle has its own list of steps, whose choice can change a carbon-bearing precursor's growth hundreds of times, and decide whether there is any. A full layer can jam, since a step's products need their whole size in it, which can give a false lack of growth. Growth can be very sensitive to those sizes: making one residue 7% smaller cut one cycle's a hundredfold, and giving fragments that differ only in H their own sizes, in place of one, moved some onsets by over 200 K, in several functionals alike. Growth counts as the film's where it's near its composition, the precursor doesn't go on depositing with its residues, and no one foreign solid stays favoured, with over one atom a nm² of its foreign elements on the face, through all the doses (in unlimited growth, the precursor's) of the last cycle, or of most of the last ones where they swing. One usually is after some dose, so a real film may be impure. Growth doesn't count as self-limited where a longer dose of the precursor, or of a co-reactant with Al or Zn, was found to raise the deposit steeply, to several layers. All four functionals put every checked deposition from a halide, a carbonyl or RuO4 too far uphill, by about half of its enthalpy's mean size, so a lack of growth, or etching, may be false even where they agree. This model missed our pass mark against published processes (70% of each outcome right, and temperatures within 50 K, better than guessing their median and 75% in order). So did an earlier version, whose cases guided its changes. It ran at its own doses, on flat faces, and is fitted to no case, but wasn't built blind to any. Growth counted, self-limited or not, at any temperature that the paper tried, unless one foreign solid stayed favoured. The figures are rev-vdW-DF2's. Its new cases are too few for a pass. Of 6 processes that grew the metal, it grew it in 3, but all of those are just old cases with one more dose. In 6 that grew an oxide or a nitride, it grew no metal, but nothing else either. For 7 precursors, its temperatures of decomposition were a mean 219 K from the published ones (42% of the absolute temperature; +162 K with its sign), or 120 K (23%; +40 K) if their carbon can become graphite, against 85 K for guessing their median. Many of the published ones are only upper bounds, and one is disputed. On the old cases, which are no test of the changes, it grew the metal in 19 of the 24 that did (RPBE in 4, and rev-vdW-DF2 in 2 if every adsorbate crowds every other), and wrongly in 3 of the 11 that didn't. It was off by 78 K (16%; +58 K) in 18 lowest reported temperatures of growth, against 47 K for guessing, and by 267 K (50%; +255 K) in 8 of decomposition, or 126 K (24%; +37 K) with graphite, against 86 K. Temperatures outside 50 to 650 °C count as those ends, and without graphite 9 of the 15 precursors didn't decompose below 650 °C. Most of the processes that grew the metal burn the ligands of Ru, Rh or Ir, and none confirms the model's growth from a chloride, or of a silicide or an aluminide. The model also missed our pass mark on published processes for Co, Cu, Ni, Pt, W and four nitrides, with no silicide or aluminide among them. They were listed beforehand, but the model was then changed after runs on closely related cycles, and a few weren't calculated. In rev-vdW-DF2 it grew the metal in 13 of 15 that did (7 if every adsorbate crowds every other, and 4 in RPBE), though two of those were only a Cu precursor's own decomposition. The count stayed at 13 until more of nitrogen's steps were added, which made it 14, but that came after these results had been seen, so the gain is no test. It grew the metal in just 2 of 12 more that had been set aside as poorer tests. It grew a conducting nitride in 2 of 10 that did, and only from 450 °C. Of 28 that gave an oxide, another nitride or nothing, it wrongly grew the conductor in 11 (4 with that crowding), and nothing in 14. With O₂ or O₃ as the only co-reactant, all 12 processes of Co, Cu, Ni and W really gave oxides, but it gave the metal in 7. It was off by a mean 122 K (23% of the absolute temperature; +89 K with its sign) in 11 lowest reported temperatures of growth, most of all on the nitrides, against 79 K for guessing their median. In 11 temperatures of decomposition, many only bounds and none on Cu or Ni, it was off by 264 K (51%; +264 K), or 135 K (26%; +84 K) with graphite, against 66 K. Those figures count as 650 °C the 2 that didn't grow below that, and the 7 that didn't decompose (1 with graphite)."], "members": [{"member": "Rh(C2H4)2(acac)", "note": "None up to 923 K in RPBE. Perhaps lower in rev-vdW-DF2, r²SCAN+rVV10 and optB88-vdW. The precursor's carbon has no sink in the model's main runs, so any that stays shuts the face, and limits the growth by assumption. A lack of deposition by the precursor alone, or a window's upper end, is therefore no sign that it's stable. In the other limit, if its carbon can also become graphite with no barrier, which may be too easy, the precursor alone first goes on depositing at 150 °C in rev-vdW-DF2. Only bare C atoms and chains become graphite, so any other fragments can jam the face, and delay that by over 100 K.", "rev-vdW-DF2": 323.0, "r²SCAN+rVV10": 323.0, "optB88-vdW": 323.0}, {"member": "Rh(C2H4)2Cp", "note": "None up to 923 K in RPBE. Perhaps lower in rev-vdW-DF2, r²SCAN+rVV10 and optB88-vdW. The precursor's carbon has no sink in the model's main runs, so any that stays shuts the face, and limits the growth by assumption. A lack of deposition by the precursor alone, or a window's upper end, is therefore no sign that it's stable. In the other limit, if its carbon can also become graphite with no barrier, which may be too easy, the precursor alone first goes on depositing at 350 °C in rev-vdW-DF2. Only bare C atoms and chains become graphite, so any other fragments can jam the face, and delay that by over 100 K.", "rev-vdW-DF2": 323.0, "r²SCAN+rVV10": 323.0, "optB88-vdW": 323.0}, {"member": "Rh(CH2CHCH2)(CO)2", "note": "Perhaps lower in rev-vdW-DF2, r²SCAN+rVV10, optB88-vdW and RPBE. The precursor's carbon has no sink in the model's main runs, so any that stays shuts the face, and limits the growth by assumption. A lack of deposition by the precursor alone, or a window's upper end, is therefore no sign that it's stable. In the other limit, if its carbon can also become graphite with no barrier, which may be too easy, the precursor alone first goes on depositing at 200 °C in rev-vdW-DF2. Only bare C atoms and chains become graphite, so any other fragments can jam the face, and delay that by over 100 K.", "rev-vdW-DF2": 323.0, "r²SCAN+rVV10": 323.0, "optB88-vdW": 323.0, "RPBE": 323.0}, {"member": "Rh(CH2CHCH2)3", "note": "Perhaps lower in rev-vdW-DF2, r²SCAN+rVV10, optB88-vdW and RPBE. As the precursor lands, a ligand already lets go of much of its hold on the metal, so its binding includes that, and its first barriers aren't those of the whole molecule. Whether a search finds such a form is partly chance, and can make similar precursors' binding differ by over 2 eV. The precursor's carbon has no sink in the model's main runs, so any that stays shuts the face, and limits the growth by assumption. A lack of deposition by the precursor alone, or a window's upper end, is therefore no sign that it's stable. In the other limit, if its carbon can also become graphite with no barrier, which may be too easy, the precursor alone first goes on depositing at 175 °C in rev-vdW-DF2. Only bare C atoms and chains become graphite, so any other fragments can jam the face, and delay that by over 100 K.", "rev-vdW-DF2": 323.0, "r²SCAN+rVV10": 323.0, "optB88-vdW": 323.0, "RPBE": 323.0}, {"member": "Rh(CH2CHCHCH2)Cp", "note": "Perhaps lower in rev-vdW-DF2, r²SCAN+rVV10, optB88-vdW and RPBE. As the precursor lands, a ligand already lets go of much of its hold on the metal, so its binding includes that, and its first barriers aren't those of the whole molecule. Whether a search finds such a form is partly chance, and can make similar precursors' binding differ by over 2 eV. The precursor's carbon has no sink in the model's main runs, so any that stays shuts the face, and limits the growth by assumption. A lack of deposition by the precursor alone, or a window's upper end, is therefore no sign that it's stable. In the other limit, if its carbon can also become graphite with no barrier, which may be too easy, the precursor alone first goes on depositing at 450 °C in rev-vdW-DF2. Only bare C atoms and chains become graphite, so any other fragments can jam the face, and delay that by over 100 K.", "rev-vdW-DF2": 323.0, "r²SCAN+rVV10": 323.0, "optB88-vdW": 323.0, "RPBE": 323.0}, {"member": "Rh(EtCp)(CO)2", "note": "Perhaps lower in rev-vdW-DF2, r²SCAN+rVV10, optB88-vdW and RPBE. The precursor's carbon has no sink in the model's main runs, so any that stays shuts the face, and limits the growth by assumption. A lack of deposition by the precursor alone, or a window's upper end, is therefore no sign that it's stable. In the other limit, if its carbon can also become graphite with no barrier, which may be too easy, the precursor alone first goes on depositing at 325 °C in rev-vdW-DF2. Only bare C atoms and chains become graphite, so any other fragments can jam the face, and delay that by over 100 K.", "rev-vdW-DF2": 323.0, "r²SCAN+rVV10": 323.0, "optB88-vdW": 323.0, "RPBE": 323.0}, {"member": "Rh(EtCp)(chd)", "note": "None up to 923 K in RPBE. Perhaps lower in rev-vdW-DF2, r²SCAN+rVV10 and optB88-vdW. The precursor's carbon has no sink in the model's main runs, so any that stays shuts the face, and limits the growth by assumption. A lack of deposition by the precursor alone, or a window's upper end, is therefore no sign that it's stable. In the other limit, if its carbon can also become graphite with no barrier, which may be too easy, the precursor alone first goes on depositing at 325 °C in rev-vdW-DF2. Only bare C atoms and chains become graphite, so any other fragments can jam the face, and delay that by over 100 K.", "rev-vdW-DF2": 323.0, "r²SCAN+rVV10": 323.0, "optB88-vdW": 323.0}, {"member": "Rh(EtCp)(cod)", "note": "None up to 923 K in RPBE. Perhaps lower in rev-vdW-DF2, r²SCAN+rVV10 and optB88-vdW. The precursor's carbon has no sink in the model's main runs, so any that stays shuts the face, and limits the growth by assumption. A lack of deposition by the precursor alone, or a window's upper end, is therefore no sign that it's stable. In the other limit, if its carbon can also become graphite with no barrier, which may be too easy, the precursor alone first goes on depositing at 325 °C in rev-vdW-DF2. Only bare C atoms and chains become graphite, so any other fragments can jam the face, and delay that by over 100 K.", "rev-vdW-DF2": 323.0, "r²SCAN+rVV10": 323.0, "optB88-vdW": 323.0}, {"member": "Rh(Me-amd)(CO)2", "note": "Perhaps lower in rev-vdW-DF2, r²SCAN+rVV10, optB88-vdW and RPBE. The precursor's carbon has no sink in the model's main runs, so any that stays shuts the face, and limits the growth by assumption. A lack of deposition by the precursor alone, or a window's upper end, is therefore no sign that it's stable. In the other limit, if its carbon can also become graphite with no barrier, which may be too easy, the precursor alone first goes on depositing at 275 °C in rev-vdW-DF2. Only bare C atoms and chains become graphite, so any other fragments can jam the face, and delay that by over 100 K.", "rev-vdW-DF2": 323.0, "r²SCAN+rVV10": 323.0, "optB88-vdW": 323.0, "RPBE": 323.0}, {"member": "Rh(MeCp)(chd)", "note": "None up to 923 K in RPBE. Perhaps lower in rev-vdW-DF2, r²SCAN+rVV10 and optB88-vdW. The precursor's carbon has no sink in the model's main runs, so any that stays shuts the face, and limits the growth by assumption. A lack of deposition by the precursor alone, or a window's upper end, is therefore no sign that it's stable. In the other limit, if its carbon can also become graphite with no barrier, which may be too easy, the precursor alone first goes on depositing at 375 °C in rev-vdW-DF2. Only bare C atoms and chains become graphite, so any other fragments can jam the face, and delay that by over 100 K.", "rev-vdW-DF2": 323.0, "r²SCAN+rVV10": 323.0, "optB88-vdW": 323.0}, {"member": "Rh(acac)(CO)2", "note": "Perhaps lower in rev-vdW-DF2, r²SCAN+rVV10, optB88-vdW and RPBE. The precursor's carbon has no sink in the model's main runs, so any that stays shuts the face, and limits the growth by assumption. A lack of deposition by the precursor alone, or a window's upper end, is therefore no sign that it's stable. In the other limit, if its carbon can also become graphite with no barrier, which may be too easy, the precursor alone first goes on depositing at 150 °C in rev-vdW-DF2. Only bare C atoms and chains become graphite, so any other fragments can jam the face, and delay that by over 100 K. Near or below the simulated amounts of CHC*, DFT's layers rebuild the face or react, so their saturation is unsure, and a real face may go on reacting.", "rev-vdW-DF2": 323.0, "r²SCAN+rVV10": 323.0, "optB88-vdW": 323.0, "RPBE": 323.0}, {"member": "Rh(acac)(cod)", "note": "None up to 923 K in RPBE. Perhaps lower in rev-vdW-DF2, r²SCAN+rVV10 and optB88-vdW. The precursor's carbon has no sink in the model's main runs, so any that stays shuts the face, and limits the growth by assumption. A lack of deposition by the precursor alone, or a window's upper end, is therefore no sign that it's stable. In the other limit, if its carbon can also become graphite with no barrier, which may be too easy, the precursor alone first goes on depositing at 375 °C in rev-vdW-DF2. Only bare C atoms and chains become graphite, so any other fragments can jam the face, and delay that by over 100 K.", "rev-vdW-DF2": 323.0, "r²SCAN+rVV10": 323.0, "optB88-vdW": 323.0}, {"member": "Rh(acac)3", "note": "None up to 923 K in RPBE. Perhaps lower in rev-vdW-DF2, r²SCAN+rVV10 and optB88-vdW. The precursor's carbon has no sink in the model's main runs, so any that stays shuts the face, and limits the growth by assumption. A lack of deposition by the precursor alone, or a window's upper end, is therefore no sign that it's stable. Only bare C atoms and chains become graphite, so any other fragments can jam the face, and delay that by over 100 K.", "rev-vdW-DF2": 323.0, "r²SCAN+rVV10": 323.0, "optB88-vdW": 323.0}, {"member": "Rh(cod)Cp", "note": "None up to 923 K in RPBE. Perhaps lower in rev-vdW-DF2, r²SCAN+rVV10 and optB88-vdW. The precursor's carbon has no sink in the model's main runs, so any that stays shuts the face, and limits the growth by assumption. A lack of deposition by the precursor alone, or a window's upper end, is therefore no sign that it's stable. In the other limit, if its carbon can also become graphite with no barrier, which may be too easy, the precursor alone first goes on depositing at 375 °C in rev-vdW-DF2. Only bare C atoms and chains become graphite, so any other fragments can jam the face, and delay that by over 100 K.", "rev-vdW-DF2": 323.0, "r²SCAN+rVV10": 323.0, "optB88-vdW": 323.0}, {"member": "Rh(hfac)(CO)2", "note": "Perhaps lower in rev-vdW-DF2 and optB88-vdW. The precursor's carbon has no sink in the model's main runs, so any that stays shuts the face, and limits the growth by assumption. A lack of deposition by the precursor alone, or a window's upper end, is therefore no sign that it's stable. In the other limit, if its carbon can also become graphite with no barrier, which may be too easy, the precursor alone still stops up to 650 °C in rev-vdW-DF2. Other residues, or fragments that don't reach bare C, can still shut the face, so that is no sign of stability either.", "rev-vdW-DF2": 323.0, "r²SCAN+rVV10": 348.0, "optB88-vdW": 323.0, "RPBE": 498.0}, {"member": "RhCp(CO)2", "note": "With shared crowding, 373 K. The precursor's carbon has no sink in the model's main runs, so any that stays shuts the face, and limits the growth by assumption. A lack of deposition by the precursor alone, or a window's upper end, is therefore no sign that it's stable. In the other limit, if its carbon can also become graphite with no barrier, which may be too easy, the precursor alone first goes on depositing at 400 °C in rev-vdW-DF2. Only bare C atoms and chains become graphite, so any other fragments can jam the face, and delay that by over 100 K.", "rev-vdW-DF2": 348.0, "r²SCAN+rVV10": 348.0, "optB88-vdW": 373.0, "RPBE": 373.0}, {"member": "RhH(CO)4", "note": "None up to 923 K in rev-vdW-DF2, r²SCAN+rVV10, optB88-vdW and RPBE. The precursor's carbon has no sink in the model's main runs, so any that stays shuts the face, and limits the growth by assumption. A lack of deposition by the precursor alone, or a window's upper end, is therefore no sign that it's stable. In the other limit, if its carbon can also become graphite with no barrier, which may be too easy, the precursor alone first goes on depositing at 75 °C in rev-vdW-DF2. Only bare C atoms and chains become graphite, so any other fragments can jam the face, and delay that by over 100 K."}, {"member": "[RhCl(CO)2]2", "note": "None up to 923 K in rev-vdW-DF2, r²SCAN+rVV10, optB88-vdW and RPBE. The precursor's carbon has no sink in the model's main runs, so any that stays shuts the face, and limits the growth by assumption. A lack of deposition by the precursor alone, or a window's upper end, is therefore no sign that it's stable. In the other limit, if its carbon can also become graphite with no barrier, which may be too easy, the precursor alone first goes on depositing at 250 °C in rev-vdW-DF2. Only bare C atoms and chains become graphite, so any other fragments can jam the face, and delay that by over 100 K. RhCl3 (which is assumed to be as volatile as RhI3) leaves as fast as its vapour pressure in the model allows at 475 to 650 °C in rev-vdW-DF2; 550 to 650 °C in r²SCAN+rVV10; 525 to 650 °C in optB88-vdW. That rate is an upper bound, and the pressure can be several powers of ten off, so any etching, onset or end of growth there is unsure."}], "agreement": {"margin": 25.0, "all methods but RPBE": {"on_each_member's_sign": {"agree": 16, "disagree": 0}, "on_each_pair's_order": {"agree": 0, "disagree": 0, "too_close_to_tell": 120}}, "all methods": {"on_each_member's_sign": {"agree": 16, "disagree": 0}, "on_each_pair's_order": {"agree": 0, "disagree": 1, "too_close_to_tell": 119}}, "r²SCAN+rVV10 against rev-vdW-DF2": {"on_each_member's_sign": {"agree": 16, "disagree": 0}, "on_each_pair's_order": {"agree": 0, "disagree": 0, "too_close_to_tell": 120}, "mean_difference": 1.56, "mean_absolute_difference_as_percent_of_the_mean_size": 0.5, "mean_absolute_difference_in_changes_between_members_as_percent_of_their_mean_size": null}, "optB88-vdW against rev-vdW-DF2": {"on_each_member's_sign": {"agree": 16, "disagree": 0}, "on_each_pair's_order": {"agree": 0, "disagree": 0, "too_close_to_tell": 120}, "mean_difference": 1.56, "mean_absolute_difference_as_percent_of_the_mean_size": 0.5, "mean_absolute_difference_in_changes_between_members_as_percent_of_their_mean_size": null}, "RPBE against rev-vdW-DF2": {"on_each_member's_sign": {"agree": 8, "disagree": 0}, "on_each_pair's_order": {"agree": 0, "disagree": 0, "too_close_to_tell": 28}, "mean_difference": 25.0, "mean_absolute_difference_as_percent_of_the_mean_size": 7.7, "mean_absolute_difference_in_changes_between_members_as_percent_of_their_mean_size": null}}}, {"quantity": "the lowest temperature at which the precursor by itself goes on depositing if its carbon can also become graphite with no barrier, in K", "methods_and_checks": ["Our own mean-field simulations of thermal ALD on one face of the film, every 25 °C from 50 to 650 °C, with rate constants from plane-wave DFT: rev-vdW-DF2's structures and vibrations, and each functional's single points. Doses are 10 Pa of the precursor for 2 s and 100 Pa of each co-reactant for 10 s. optB88-vdW is close kin to rev-vdW-DF2, and RPBE has no dispersion, which can give a molecule a false barrier to landing. The model has only the film's own surface and buries free carbon only where a quantity says so, so it can miss the decomposition that ends a real window. It assumes that by-products never return, so that an uphill cycle can run, that a dose of Si or B limits itself, and that just one layer of a compound film can react in a cycle, and mixes freely. It also assumes that H and a co-reactant's own species don't crowd the precursor's, though in DFT's layers they do. Many windows rest on that, so a note gives rev-vdW-DF2's value with shared crowding where it differs. Each cycle has its own list of steps, whose choice can change a carbon-bearing precursor's growth hundreds of times, and decide whether there is any. A full layer can jam, since a step's products need their whole size in it, which can give a false lack of growth. Growth can be very sensitive to those sizes: making one residue 7% smaller cut one cycle's a hundredfold, and giving fragments that differ only in H their own sizes, in place of one, moved some onsets by over 200 K, in several functionals alike. Growth counts as the film's where it's near its composition, the precursor doesn't go on depositing with its residues, and no one foreign solid stays favoured, with over one atom a nm² of its foreign elements on the face, through all the doses (in unlimited growth, the precursor's) of the last cycle, or of most of the last ones where they swing. One usually is after some dose, so a real film may be impure. Growth doesn't count as self-limited where a longer dose of the precursor, or of a co-reactant with Al or Zn, was found to raise the deposit steeply, to several layers. All four functionals put every checked deposition from a halide, a carbonyl or RuO4 too far uphill, by about half of its enthalpy's mean size, so a lack of growth, or etching, may be false even where they agree. This model missed our pass mark against published processes (70% of each outcome right, and temperatures within 50 K, better than guessing their median and 75% in order). So did an earlier version, whose cases guided its changes. It ran at its own doses, on flat faces, and is fitted to no case, but wasn't built blind to any. Growth counted, self-limited or not, at any temperature that the paper tried, unless one foreign solid stayed favoured. The figures are rev-vdW-DF2's. Its new cases are too few for a pass. Of 6 processes that grew the metal, it grew it in 3, but all of those are just old cases with one more dose. In 6 that grew an oxide or a nitride, it grew no metal, but nothing else either. For 7 precursors, its temperatures of decomposition were a mean 219 K from the published ones (42% of the absolute temperature; +162 K with its sign), or 120 K (23%; +40 K) if their carbon can become graphite, against 85 K for guessing their median. Many of the published ones are only upper bounds, and one is disputed. On the old cases, which are no test of the changes, it grew the metal in 19 of the 24 that did (RPBE in 4, and rev-vdW-DF2 in 2 if every adsorbate crowds every other), and wrongly in 3 of the 11 that didn't. It was off by 78 K (16%; +58 K) in 18 lowest reported temperatures of growth, against 47 K for guessing, and by 267 K (50%; +255 K) in 8 of decomposition, or 126 K (24%; +37 K) with graphite, against 86 K. Temperatures outside 50 to 650 °C count as those ends, and without graphite 9 of the 15 precursors didn't decompose below 650 °C. Most of the processes that grew the metal burn the ligands of Ru, Rh or Ir, and none confirms the model's growth from a chloride, or of a silicide or an aluminide. The model also missed our pass mark on published processes for Co, Cu, Ni, Pt, W and four nitrides, with no silicide or aluminide among them. They were listed beforehand, but the model was then changed after runs on closely related cycles, and a few weren't calculated. In rev-vdW-DF2 it grew the metal in 13 of 15 that did (7 if every adsorbate crowds every other, and 4 in RPBE), though two of those were only a Cu precursor's own decomposition. The count stayed at 13 until more of nitrogen's steps were added, which made it 14, but that came after these results had been seen, so the gain is no test. It grew the metal in just 2 of 12 more that had been set aside as poorer tests. It grew a conducting nitride in 2 of 10 that did, and only from 450 °C. Of 28 that gave an oxide, another nitride or nothing, it wrongly grew the conductor in 11 (4 with that crowding), and nothing in 14. With O₂ or O₃ as the only co-reactant, all 12 processes of Co, Cu, Ni and W really gave oxides, but it gave the metal in 7. It was off by a mean 122 K (23% of the absolute temperature; +89 K with its sign) in 11 lowest reported temperatures of growth, most of all on the nitrides, against 79 K for guessing their median. In 11 temperatures of decomposition, many only bounds and none on Cu or Ni, it was off by 264 K (51%; +264 K), or 135 K (26%; +84 K) with graphite, against 66 K. Those figures count as 650 °C the 2 that didn't grow below that, and the 7 that didn't decompose (1 with graphite)."], "members": [{"member": "Rh(C2H4)2(acac)", "note": "No temperature can be given in RPBE. The precursor's carbon has no sink in the model's main runs, so any that stays shuts the face, and limits the growth by assumption. A lack of deposition by the precursor alone, or a window's upper end, is therefore no sign that it's stable. In the other limit, if its carbon can also become graphite with no barrier, which may be too easy, the precursor alone first goes on depositing at 150 °C in rev-vdW-DF2. Only bare C atoms and chains become graphite, so any other fragments can jam the face, and delay that by over 100 K.", "rev-vdW-DF2": 423.0, "r²SCAN+rVV10": 448.0, "optB88-vdW": 423.0}, {"member": "Rh(C2H4)2Cp", "note": "No temperature can be given in RPBE. The precursor's carbon has no sink in the model's main runs, so any that stays shuts the face, and limits the growth by assumption. A lack of deposition by the precursor alone, or a window's upper end, is therefore no sign that it's stable. In the other limit, if its carbon can also become graphite with no barrier, which may be too easy, the precursor alone first goes on depositing at 350 °C in rev-vdW-DF2. Only bare C atoms and chains become graphite, so any other fragments can jam the face, and delay that by over 100 K.", "rev-vdW-DF2": 623.0, "r²SCAN+rVV10": 648.0, "optB88-vdW": 648.0}, {"member": "Rh(CH2CHCH2)(CO)2", "note": "The precursor's carbon has no sink in the model's main runs, so any that stays shuts the face, and limits the growth by assumption. A lack of deposition by the precursor alone, or a window's upper end, is therefore no sign that it's stable. In the other limit, if its carbon can also become graphite with no barrier, which may be too easy, the precursor alone first goes on depositing at 200 °C in rev-vdW-DF2. Only bare C atoms and chains become graphite, so any other fragments can jam the face, and delay that by over 100 K.", "rev-vdW-DF2": 473.0, "r²SCAN+rVV10": 498.0, "optB88-vdW": 448.0, "RPBE": 448.0}, {"member": "Rh(CH2CHCH2)3", "note": "As the precursor lands, a ligand already lets go of much of its hold on the metal, so its binding includes that, and its first barriers aren't those of the whole molecule. Whether a search finds such a form is partly chance, and can make similar precursors' binding differ by over 2 eV. The precursor's carbon has no sink in the model's main runs, so any that stays shuts the face, and limits the growth by assumption. A lack of deposition by the precursor alone, or a window's upper end, is therefore no sign that it's stable. In the other limit, if its carbon can also become graphite with no barrier, which may be too easy, the precursor alone first goes on depositing at 175 °C in rev-vdW-DF2. Only bare C atoms and chains become graphite, so any other fragments can jam the face, and delay that by over 100 K.", "rev-vdW-DF2": 448.0, "r²SCAN+rVV10": 473.0, "optB88-vdW": 448.0, "RPBE": 423.0}, {"member": "Rh(CH2CHCHCH2)Cp", "note": "As the precursor lands, a ligand already lets go of much of its hold on the metal, so its binding includes that, and its first barriers aren't those of the whole molecule. Whether a search finds such a form is partly chance, and can make similar precursors' binding differ by over 2 eV. The precursor's carbon has no sink in the model's main runs, so any that stays shuts the face, and limits the growth by assumption. A lack of deposition by the precursor alone, or a window's upper end, is therefore no sign that it's stable. In the other limit, if its carbon can also become graphite with no barrier, which may be too easy, the precursor alone first goes on depositing at 450 °C in rev-vdW-DF2. Only bare C atoms and chains become graphite, so any other fragments can jam the face, and delay that by over 100 K.", "rev-vdW-DF2": 723.0, "r²SCAN+rVV10": 773.0, "optB88-vdW": 723.0, "RPBE": 648.0}, {"member": "Rh(EtCp)(CO)2", "note": "With shared crowding, 498 K. The precursor's carbon has no sink in the model's main runs, so any that stays shuts the face, and limits the growth by assumption. A lack of deposition by the precursor alone, or a window's upper end, is therefore no sign that it's stable. In the other limit, if its carbon can also become graphite with no barrier, which may be too easy, the precursor alone first goes on depositing at 325 °C in rev-vdW-DF2. Only bare C atoms and chains become graphite, so any other fragments can jam the face, and delay that by over 100 K.", "rev-vdW-DF2": 598.0, "r²SCAN+rVV10": 648.0, "optB88-vdW": 498.0, "RPBE": 348.0}, {"member": "Rh(EtCp)(chd)", "note": "No temperature can be given in RPBE. The precursor's carbon has no sink in the model's main runs, so any that stays shuts the face, and limits the growth by assumption. A lack of deposition by the precursor alone, or a window's upper end, is therefore no sign that it's stable. In the other limit, if its carbon can also become graphite with no barrier, which may be too easy, the precursor alone first goes on depositing at 325 °C in rev-vdW-DF2. Only bare C atoms and chains become graphite, so any other fragments can jam the face, and delay that by over 100 K.", "rev-vdW-DF2": 598.0, "r²SCAN+rVV10": 623.0, "optB88-vdW": 598.0}, {"member": "Rh(EtCp)(cod)", "note": "No temperature can be given in RPBE. The precursor's carbon has no sink in the model's main runs, so any that stays shuts the face, and limits the growth by assumption. A lack of deposition by the precursor alone, or a window's upper end, is therefore no sign that it's stable. In the other limit, if its carbon can also become graphite with no barrier, which may be too easy, the precursor alone first goes on depositing at 325 °C in rev-vdW-DF2. Only bare C atoms and chains become graphite, so any other fragments can jam the face, and delay that by over 100 K.", "rev-vdW-DF2": 598.0, "r²SCAN+rVV10": 623.0, "optB88-vdW": 623.0}, {"member": "Rh(Me-amd)(CO)2", "note": "The precursor's carbon has no sink in the model's main runs, so any that stays shuts the face, and limits the growth by assumption. A lack of deposition by the precursor alone, or a window's upper end, is therefore no sign that it's stable. In the other limit, if its carbon can also become graphite with no barrier, which may be too easy, the precursor alone first goes on depositing at 275 °C in rev-vdW-DF2. Only bare C atoms and chains become graphite, so any other fragments can jam the face, and delay that by over 100 K.", "rev-vdW-DF2": 548.0, "r²SCAN+rVV10": 573.0, "optB88-vdW": 548.0, "RPBE": 373.0}, {"member": "Rh(MeCp)(chd)", "note": "No temperature can be given in RPBE. The precursor's carbon has no sink in the model's main runs, so any that stays shuts the face, and limits the growth by assumption. A lack of deposition by the precursor alone, or a window's upper end, is therefore no sign that it's stable. In the other limit, if its carbon can also become graphite with no barrier, which may be too easy, the precursor alone first goes on depositing at 375 °C in rev-vdW-DF2. Only bare C atoms and chains become graphite, so any other fragments can jam the face, and delay that by over 100 K.", "rev-vdW-DF2": 648.0, "r²SCAN+rVV10": 673.0, "optB88-vdW": 648.0}, {"member": "Rh(acac)(CO)2", "note": "The precursor's carbon has no sink in the model's main runs, so any that stays shuts the face, and limits the growth by assumption. A lack of deposition by the precursor alone, or a window's upper end, is therefore no sign that it's stable. In the other limit, if its carbon can also become graphite with no barrier, which may be too easy, the precursor alone first goes on depositing at 150 °C in rev-vdW-DF2. Only bare C atoms and chains become graphite, so any other fragments can jam the face, and delay that by over 100 K. Near or below the simulated amounts of CHC*, DFT's layers rebuild the face or react, so their saturation is unsure, and a real face may go on reacting.", "rev-vdW-DF2": 423.0, "r²SCAN+rVV10": 448.0, "optB88-vdW": 423.0, "RPBE": 423.0}, {"member": "Rh(acac)(cod)", "note": "No temperature can be given in RPBE. The precursor's carbon has no sink in the model's main runs, so any that stays shuts the face, and limits the growth by assumption. A lack of deposition by the precursor alone, or a window's upper end, is therefore no sign that it's stable. In the other limit, if its carbon can also become graphite with no barrier, which may be too easy, the precursor alone first goes on depositing at 375 °C in rev-vdW-DF2. Only bare C atoms and chains become graphite, so any other fragments can jam the face, and delay that by over 100 K.", "rev-vdW-DF2": 648.0, "r²SCAN+rVV10": 673.0, "optB88-vdW": 723.0}, {"member": "Rh(acac)3", "note": "No temperature can be given in RPBE. The precursor's carbon has no sink in the model's main runs, so any that stays shuts the face, and limits the growth by assumption. A lack of deposition by the precursor alone, or a window's upper end, is therefore no sign that it's stable. Only bare C atoms and chains become graphite, so any other fragments can jam the face, and delay that by over 100 K.", "rev-vdW-DF2": 498.0, "r²SCAN+rVV10": 498.0, "optB88-vdW": 473.0}, {"member": "Rh(cod)Cp", "note": "No temperature can be given in RPBE. The precursor's carbon has no sink in the model's main runs, so any that stays shuts the face, and limits the growth by assumption. A lack of deposition by the precursor alone, or a window's upper end, is therefore no sign that it's stable. In the other limit, if its carbon can also become graphite with no barrier, which may be too easy, the precursor alone first goes on depositing at 375 °C in rev-vdW-DF2. Only bare C atoms and chains become graphite, so any other fragments can jam the face, and delay that by over 100 K.", "rev-vdW-DF2": 648.0, "r²SCAN+rVV10": 673.0, "optB88-vdW": 673.0}, {"member": "Rh(hfac)(CO)2", "note": "No temperature can be given in rev-vdW-DF2, r²SCAN+rVV10, optB88-vdW and RPBE. The precursor's carbon has no sink in the model's main runs, so any that stays shuts the face, and limits the growth by assumption. A lack of deposition by the precursor alone, or a window's upper end, is therefore no sign that it's stable. In the other limit, if its carbon can also become graphite with no barrier, which may be too easy, the precursor alone still stops up to 650 °C in rev-vdW-DF2. Other residues, or fragments that don't reach bare C, can still shut the face, so that is no sign of stability either."}, {"member": "RhCp(CO)2", "note": "The precursor's carbon has no sink in the model's main runs, so any that stays shuts the face, and limits the growth by assumption. A lack of deposition by the precursor alone, or a window's upper end, is therefore no sign that it's stable. In the other limit, if its carbon can also become graphite with no barrier, which may be too easy, the precursor alone first goes on depositing at 400 °C in rev-vdW-DF2. Only bare C atoms and chains become graphite, so any other fragments can jam the face, and delay that by over 100 K.", "rev-vdW-DF2": 673.0, "r²SCAN+rVV10": 673.0, "optB88-vdW": 673.0, "RPBE": 598.0}, {"member": "RhH(CO)4", "note": "Perhaps lower in optB88-vdW and RPBE. The precursor's carbon has no sink in the model's main runs, so any that stays shuts the face, and limits the growth by assumption. A lack of deposition by the precursor alone, or a window's upper end, is therefore no sign that it's stable. In the other limit, if its carbon can also become graphite with no barrier, which may be too easy, the precursor alone first goes on depositing at 75 °C in rev-vdW-DF2. Only bare C atoms and chains become graphite, so any other fragments can jam the face, and delay that by over 100 K.", "rev-vdW-DF2": 348.0, "r²SCAN+rVV10": 373.0, "optB88-vdW": 323.0, "RPBE": 323.0}, {"member": "[RhCl(CO)2]2", "note": "The precursor's carbon has no sink in the model's main runs, so any that stays shuts the face, and limits the growth by assumption. A lack of deposition by the precursor alone, or a window's upper end, is therefore no sign that it's stable. In the other limit, if its carbon can also become graphite with no barrier, which may be too easy, the precursor alone first goes on depositing at 250 °C in rev-vdW-DF2. Only bare C atoms and chains become graphite, so any other fragments can jam the face, and delay that by over 100 K. RhCl3 (which is assumed to be as volatile as RhI3) leaves as fast as its vapour pressure in the model allows at 475 to 650 °C in rev-vdW-DF2; 550 to 650 °C in r²SCAN+rVV10; 525 to 650 °C in optB88-vdW. That rate is an upper bound, and the pressure can be several powers of ten off, so any etching, onset or end of growth there is unsure.", "rev-vdW-DF2": 523.0, "r²SCAN+rVV10": 573.0, "optB88-vdW": 523.0, "RPBE": 423.0}], "agreement": {"margin": 25.0, "all methods but RPBE": {"on_each_member's_sign": {"agree": 17, "disagree": 0}, "on_each_pair's_order": {"agree": 101, "disagree": 1, "too_close_to_tell": 34}}, "all methods": {"on_each_member's_sign": {"agree": 17, "disagree": 0}, "on_each_pair's_order": {"agree": 91, "disagree": 8, "too_close_to_tell": 37}}, "r²SCAN+rVV10 against rev-vdW-DF2": {"on_each_member's_sign": {"agree": 17, "disagree": 0}, "on_each_pair's_order": {"agree": 108, "disagree": 0, "too_close_to_tell": 28}, "mean_difference": 26.5, "mean_absolute_difference_as_percent_of_the_mean_size": 4.8, "mean_absolute_difference_in_changes_between_members_as_percent_of_their_mean_size": 10.7}, "optB88-vdW against rev-vdW-DF2": {"on_each_member's_sign": {"agree": 17, "disagree": 0}, "on_each_pair's_order": {"agree": 105, "disagree": 1, "too_close_to_tell": 30}, "mean_difference": -1.47, "mean_absolute_difference_as_percent_of_the_mean_size": 3.4, "mean_absolute_difference_in_changes_between_members_as_percent_of_their_mean_size": 27.5}, "RPBE against rev-vdW-DF2": {"on_each_member's_sign": {"agree": 9, "disagree": 0}, "on_each_pair's_order": {"agree": 20, "disagree": 7, "too_close_to_tell": 9}, "mean_difference": -83.3, "mean_absolute_difference_as_percent_of_the_mean_size": 15.8, "mean_absolute_difference_in_changes_between_members_as_percent_of_their_mean_size": 62.9}}}, {"quantity": "the width of the film's window of self-limited growth up to 400 °C, in K (25 for each temperature in it)", "methods_and_checks": ["Our own mean-field simulations of thermal ALD on one face of the film, every 25 °C from 50 to 650 °C, with rate constants from plane-wave DFT: rev-vdW-DF2's structures and vibrations, and each functional's single points. Doses are 10 Pa of the precursor for 2 s and 100 Pa of each co-reactant for 10 s. optB88-vdW is close kin to rev-vdW-DF2, and RPBE has no dispersion, which can give a molecule a false barrier to landing. The model has only the film's own surface and buries free carbon only where a quantity says so, so it can miss the decomposition that ends a real window. It assumes that by-products never return, so that an uphill cycle can run, that a dose of Si or B limits itself, and that just one layer of a compound film can react in a cycle, and mixes freely. It also assumes that H and a co-reactant's own species don't crowd the precursor's, though in DFT's layers they do. Many windows rest on that, so a note gives rev-vdW-DF2's value with shared crowding where it differs. Each cycle has its own list of steps, whose choice can change a carbon-bearing precursor's growth hundreds of times, and decide whether there is any. A full layer can jam, since a step's products need their whole size in it, which can give a false lack of growth. Growth can be very sensitive to those sizes: making one residue 7% smaller cut one cycle's a hundredfold, and giving fragments that differ only in H their own sizes, in place of one, moved some onsets by over 200 K, in several functionals alike. Growth counts as the film's where it's near its composition, the precursor doesn't go on depositing with its residues, and no one foreign solid stays favoured, with over one atom a nm² of its foreign elements on the face, through all the doses (in unlimited growth, the precursor's) of the last cycle, or of most of the last ones where they swing. One usually is after some dose, so a real film may be impure. Growth doesn't count as self-limited where a longer dose of the precursor, or of a co-reactant with Al or Zn, was found to raise the deposit steeply, to several layers. All four functionals put every checked deposition from a halide, a carbonyl or RuO4 too far uphill, by about half of its enthalpy's mean size, so a lack of growth, or etching, may be false even where they agree. This model missed our pass mark against published processes (70% of each outcome right, and temperatures within 50 K, better than guessing their median and 75% in order). So did an earlier version, whose cases guided its changes. It ran at its own doses, on flat faces, and is fitted to no case, but wasn't built blind to any. Growth counted, self-limited or not, at any temperature that the paper tried, unless one foreign solid stayed favoured. The figures are rev-vdW-DF2's. Its new cases are too few for a pass. Of 6 processes that grew the metal, it grew it in 3, but all of those are just old cases with one more dose. In 6 that grew an oxide or a nitride, it grew no metal, but nothing else either. For 7 precursors, its temperatures of decomposition were a mean 219 K from the published ones (42% of the absolute temperature; +162 K with its sign), or 120 K (23%; +40 K) if their carbon can become graphite, against 85 K for guessing their median. Many of the published ones are only upper bounds, and one is disputed. On the old cases, which are no test of the changes, it grew the metal in 19 of the 24 that did (RPBE in 4, and rev-vdW-DF2 in 2 if every adsorbate crowds every other), and wrongly in 3 of the 11 that didn't. It was off by 78 K (16%; +58 K) in 18 lowest reported temperatures of growth, against 47 K for guessing, and by 267 K (50%; +255 K) in 8 of decomposition, or 126 K (24%; +37 K) with graphite, against 86 K. Temperatures outside 50 to 650 °C count as those ends, and without graphite 9 of the 15 precursors didn't decompose below 650 °C. Most of the processes that grew the metal burn the ligands of Ru, Rh or Ir, and none confirms the model's growth from a chloride, or of a silicide or an aluminide. The model also missed our pass mark on published processes for Co, Cu, Ni, Pt, W and four nitrides, with no silicide or aluminide among them. They were listed beforehand, but the model was then changed after runs on closely related cycles, and a few weren't calculated. In rev-vdW-DF2 it grew the metal in 13 of 15 that did (7 if every adsorbate crowds every other, and 4 in RPBE), though two of those were only a Cu precursor's own decomposition. The count stayed at 13 until more of nitrogen's steps were added, which made it 14, but that came after these results had been seen, so the gain is no test. It grew the metal in just 2 of 12 more that had been set aside as poorer tests. It grew a conducting nitride in 2 of 10 that did, and only from 450 °C. Of 28 that gave an oxide, another nitride or nothing, it wrongly grew the conductor in 11 (4 with that crowding), and nothing in 14. With O₂ or O₃ as the only co-reactant, all 12 processes of Co, Cu, Ni and W really gave oxides, but it gave the metal in 7. It was off by a mean 122 K (23% of the absolute temperature; +89 K with its sign) in 11 lowest reported temperatures of growth, most of all on the nitrides, against 79 K for guessing their median. In 11 temperatures of decomposition, many only bounds and none on Cu or Ni, it was off by 264 K (51%; +264 K), or 135 K (26%; +84 K) with graphite, against 66 K. Those figures count as 650 °C the 2 that didn't grow below that, and the 7 that didn't decompose (1 with graphite)."], "members": [{"member": "Rh(C2H4)2(acac)", "note": "The precursor's carbon has no sink in the model's main runs, so any that stays shuts the face, and limits the growth by assumption. A lack of deposition by the precursor alone, or a window's upper end, is therefore no sign that it's stable. In the other limit, if its carbon can also become graphite with no barrier, which may be too easy, the precursor alone first goes on depositing at 150 °C in rev-vdW-DF2. Only bare C atoms and chains become graphite, so any other fragments can jam the face, and delay that by over 100 K.", "rev-vdW-DF2": 0.0, "r²SCAN+rVV10": 0.0, "optB88-vdW": 0.0, "RPBE": 0.0}, {"member": "Rh(C2H4)2Cp", "note": "The precursor's carbon has no sink in the model's main runs, so any that stays shuts the face, and limits the growth by assumption. A lack of deposition by the precursor alone, or a window's upper end, is therefore no sign that it's stable. In the other limit, if its carbon can also become graphite with no barrier, which may be too easy, the precursor alone first goes on depositing at 350 °C in rev-vdW-DF2. Only bare C atoms and chains become graphite, so any other fragments can jam the face, and delay that by over 100 K.", "rev-vdW-DF2": 0.0, "r²SCAN+rVV10": 0.0, "optB88-vdW": 0.0, "RPBE": 0.0}, {"member": "Rh(CH2CHCH2)(CO)2", "note": "The precursor's carbon has no sink in the model's main runs, so any that stays shuts the face, and limits the growth by assumption. A lack of deposition by the precursor alone, or a window's upper end, is therefore no sign that it's stable. In the other limit, if its carbon can also become graphite with no barrier, which may be too easy, the precursor alone first goes on depositing at 200 °C in rev-vdW-DF2. Only bare C atoms and chains become graphite, so any other fragments can jam the face, and delay that by over 100 K.", "rev-vdW-DF2": 0.0, "r²SCAN+rVV10": 0.0, "optB88-vdW": 0.0, "RPBE": 0.0}, {"member": "Rh(CH2CHCH2)3", "note": "As the precursor lands, a ligand already lets go of much of its hold on the metal, so its binding includes that, and its first barriers aren't those of the whole molecule. Whether a search finds such a form is partly chance, and can make similar precursors' binding differ by over 2 eV. The precursor's carbon has no sink in the model's main runs, so any that stays shuts the face, and limits the growth by assumption. A lack of deposition by the precursor alone, or a window's upper end, is therefore no sign that it's stable. In the other limit, if its carbon can also become graphite with no barrier, which may be too easy, the precursor alone first goes on depositing at 175 °C in rev-vdW-DF2. Only bare C atoms and chains become graphite, so any other fragments can jam the face, and delay that by over 100 K. Growth counts as self-limited at 650 °C in RPBE, though it's unlimited at a lower temperature. Only thresholds tell the two apart, so it may still rise in step with the dose. ", "rev-vdW-DF2": 0.0, "r²SCAN+rVV10": 0.0, "optB88-vdW": 0.0, "RPBE": 0.0}, {"member": "Rh(CH2CHCHCH2)Cp", "note": "As the precursor lands, a ligand already lets go of much of its hold on the metal, so its binding includes that, and its first barriers aren't those of the whole molecule. Whether a search finds such a form is partly chance, and can make similar precursors' binding differ by over 2 eV. The precursor's carbon has no sink in the model's main runs, so any that stays shuts the face, and limits the growth by assumption. A lack of deposition by the precursor alone, or a window's upper end, is therefore no sign that it's stable. In the other limit, if its carbon can also become graphite with no barrier, which may be too easy, the precursor alone first goes on depositing at 450 °C in rev-vdW-DF2. Only bare C atoms and chains become graphite, so any other fragments can jam the face, and delay that by over 100 K.", "rev-vdW-DF2": 0.0, "r²SCAN+rVV10": 0.0, "optB88-vdW": 0.0, "RPBE": 0.0}, {"member": "Rh(EtCp)(CO)2", "note": "The precursor's carbon has no sink in the model's main runs, so any that stays shuts the face, and limits the growth by assumption. A lack of deposition by the precursor alone, or a window's upper end, is therefore no sign that it's stable. In the other limit, if its carbon can also become graphite with no barrier, which may be too easy, the precursor alone first goes on depositing at 325 °C in rev-vdW-DF2. Only bare C atoms and chains become graphite, so any other fragments can jam the face, and delay that by over 100 K. Growth counts as self-limited at 125 °C in RPBE, though it's unlimited at a lower temperature. Only thresholds tell the two apart, so it may still rise in step with the dose. ", "rev-vdW-DF2": 0.0, "r²SCAN+rVV10": 0.0, "optB88-vdW": 0.0, "RPBE": 0.0}, {"member": "Rh(EtCp)(chd)", "note": "The precursor's carbon has no sink in the model's main runs, so any that stays shuts the face, and limits the growth by assumption. A lack of deposition by the precursor alone, or a window's upper end, is therefore no sign that it's stable. In the other limit, if its carbon can also become graphite with no barrier, which may be too easy, the precursor alone first goes on depositing at 325 °C in rev-vdW-DF2. Only bare C atoms and chains become graphite, so any other fragments can jam the face, and delay that by over 100 K. ", "rev-vdW-DF2": 0.0, "r²SCAN+rVV10": 0.0, "optB88-vdW": 0.0, "RPBE": 0.0}, {"member": "Rh(EtCp)(cod)", "note": "The precursor's carbon has no sink in the model's main runs, so any that stays shuts the face, and limits the growth by assumption. A lack of deposition by the precursor alone, or a window's upper end, is therefore no sign that it's stable. In the other limit, if its carbon can also become graphite with no barrier, which may be too easy, the precursor alone first goes on depositing at 325 °C in rev-vdW-DF2. Only bare C atoms and chains become graphite, so any other fragments can jam the face, and delay that by over 100 K.", "rev-vdW-DF2": 0.0, "r²SCAN+rVV10": 0.0, "optB88-vdW": 0.0, "RPBE": 0.0}, {"member": "Rh(Me-amd)(CO)2", "note": "The precursor's carbon has no sink in the model's main runs, so any that stays shuts the face, and limits the growth by assumption. A lack of deposition by the precursor alone, or a window's upper end, is therefore no sign that it's stable. In the other limit, if its carbon can also become graphite with no barrier, which may be too easy, the precursor alone first goes on depositing at 275 °C in rev-vdW-DF2. Only bare C atoms and chains become graphite, so any other fragments can jam the face, and delay that by over 100 K. Growth counts as self-limited at 150 to 325 °C in RPBE, though it's unlimited at a lower temperature. Only thresholds tell the two apart, so it may still rise in step with the dose.", "rev-vdW-DF2": 0.0, "r²SCAN+rVV10": 0.0, "optB88-vdW": 0.0}, {"member": "Rh(MeCp)(chd)", "note": "The precursor's carbon has no sink in the model's main runs, so any that stays shuts the face, and limits the growth by assumption. A lack of deposition by the precursor alone, or a window's upper end, is therefore no sign that it's stable. In the other limit, if its carbon can also become graphite with no barrier, which may be too easy, the precursor alone first goes on depositing at 375 °C in rev-vdW-DF2. Only bare C atoms and chains become graphite, so any other fragments can jam the face, and delay that by over 100 K.", "rev-vdW-DF2": 0.0, "r²SCAN+rVV10": 0.0, "optB88-vdW": 0.0, "RPBE": 0.0}, {"member": "Rh(acac)(CO)2", "note": "The precursor's carbon has no sink in the model's main runs, so any that stays shuts the face, and limits the growth by assumption. A lack of deposition by the precursor alone, or a window's upper end, is therefore no sign that it's stable. In the other limit, if its carbon can also become graphite with no barrier, which may be too easy, the precursor alone first goes on depositing at 150 °C in rev-vdW-DF2. Only bare C atoms and chains become graphite, so any other fragments can jam the face, and delay that by over 100 K. Near or below the simulated amounts of CHC*, DFT's layers rebuild the face or react, so their saturation is unsure, and a real face may go on reacting.", "rev-vdW-DF2": 0.0, "r²SCAN+rVV10": 0.0, "optB88-vdW": 0.0, "RPBE": 0.0}, {"member": "Rh(acac)(cod)", "note": "The precursor's carbon has no sink in the model's main runs, so any that stays shuts the face, and limits the growth by assumption. A lack of deposition by the precursor alone, or a window's upper end, is therefore no sign that it's stable. In the other limit, if its carbon can also become graphite with no barrier, which may be too easy, the precursor alone first goes on depositing at 375 °C in rev-vdW-DF2. Only bare C atoms and chains become graphite, so any other fragments can jam the face, and delay that by over 100 K.", "rev-vdW-DF2": 0.0, "r²SCAN+rVV10": 0.0, "optB88-vdW": 0.0, "RPBE": 0.0}, {"member": "Rh(acac)3", "note": "The precursor's carbon has no sink in the model's main runs, so any that stays shuts the face, and limits the growth by assumption. A lack of deposition by the precursor alone, or a window's upper end, is therefore no sign that it's stable. Only bare C atoms and chains become graphite, so any other fragments can jam the face, and delay that by over 100 K.", "rev-vdW-DF2": 0.0, "r²SCAN+rVV10": 0.0, "optB88-vdW": 0.0, "RPBE": 0.0}, {"member": "Rh(cod)Cp", "note": "The precursor's carbon has no sink in the model's main runs, so any that stays shuts the face, and limits the growth by assumption. A lack of deposition by the precursor alone, or a window's upper end, is therefore no sign that it's stable. In the other limit, if its carbon can also become graphite with no barrier, which may be too easy, the precursor alone first goes on depositing at 375 °C in rev-vdW-DF2. Only bare C atoms and chains become graphite, so any other fragments can jam the face, and delay that by over 100 K.", "rev-vdW-DF2": 0.0, "r²SCAN+rVV10": 0.0, "optB88-vdW": 0.0, "RPBE": 0.0}, {"member": "Rh(hfac)(CO)2", "note": "The precursor's carbon has no sink in the model's main runs, so any that stays shuts the face, and limits the growth by assumption. A lack of deposition by the precursor alone, or a window's upper end, is therefore no sign that it's stable. In the other limit, if its carbon can also become graphite with no barrier, which may be too easy, the precursor alone still stops up to 650 °C in rev-vdW-DF2. Other residues, or fragments that don't reach bare C, can still shut the face, so that is no sign of stability either. ", "rev-vdW-DF2": 0.0, "r²SCAN+rVV10": 0.0, "optB88-vdW": 0.0, "RPBE": 0.0}, {"member": "RhCl3", "note": "With shared crowding, 75 K. The model keeps such atoms on top, for another dose to remove, so a real film may be less pure, or that solid. In rev-vdW-DF2, if it is as volatile as RhI3, RhCl3's dose is over 10,000 times its vapour pressure at 50 to 575 °C, so it would probably just condense there. The model doesn't let it, so any growth there may be false.", "rev-vdW-DF2": 125.0, "r²SCAN+rVV10": 150.0, "optB88-vdW": 125.0}, {"member": "RhCp(CO)2", "note": "The precursor's carbon has no sink in the model's main runs, so any that stays shuts the face, and limits the growth by assumption. A lack of deposition by the precursor alone, or a window's upper end, is therefore no sign that it's stable. In the other limit, if its carbon can also become graphite with no barrier, which may be too easy, the precursor alone first goes on depositing at 400 °C in rev-vdW-DF2. Only bare C atoms and chains become graphite, so any other fragments can jam the face, and delay that by over 100 K. ", "rev-vdW-DF2": 0.0, "r²SCAN+rVV10": 0.0, "optB88-vdW": 0.0, "RPBE": 0.0}, {"member": "RhF6", "note": "With shared crowding, 0 K. At 375 °C rev-vdW-DF2 favours solid RhF3 after RhF6, by 0.71 eV an atom; and C after HCHO, by 0.30 eV an atom. The model keeps such atoms on top, for another dose to remove, so a real film may be less pure, or that solid. RhF4 or RhF5 leaves as fast as its vapour pressure in the model allows at 75 to 125 °C in rev-vdW-DF2; 150 to 200 °C in r²SCAN+rVV10; 125 to 175 °C in optB88-vdW. That rate is an upper bound, and the pressure can be several powers of ten off, so any etching, onset or end of growth there is unsure. At 125 °C in r²SCAN+rVV10 the cycles don't settle, but swing, and their mean is given. Such swings need the model's uniform layer, and may not be real. Up to 400 °C the film is etched as RhF4 in only some functionals (325 to 375 °C in RPBE), so that may be their error. Up to 400 °C the film is etched as RhF5 in only some functionals (400 °C in RPBE), so that may be their error. Near or below the simulated amounts of F*, DFT's layers rebuild the face or react, so their saturation is unsure, and a real face may go on reacting.", "rev-vdW-DF2": 75.0, "r²SCAN+rVV10": 150.0, "RPBE": 0.0}, {"member": "RhH(CO)4", "note": "The precursor's carbon has no sink in the model's main runs, so any that stays shuts the face, and limits the growth by assumption. A lack of deposition by the precursor alone, or a window's upper end, is therefore no sign that it's stable. In the other limit, if its carbon can also become graphite with no barrier, which may be too easy, the precursor alone first goes on depositing at 75 °C in rev-vdW-DF2. Only bare C atoms and chains become graphite, so any other fragments can jam the face, and delay that by over 100 K.", "rev-vdW-DF2": 0.0, "r²SCAN+rVV10": 0.0, "optB88-vdW": 0.0, "RPBE": 0.0}, {"member": "RhH(PF3)4", "note": "Only thresholds tell the two apart, so it may still rise in step with the dose. ", "rev-vdW-DF2": 0.0, "r²SCAN+rVV10": 0.0, "optB88-vdW": 0.0, "RPBE": 0.0}, {"member": "[RhCl(CO)2]2", "note": "With shared crowding, 125 K. The precursor's carbon has no sink in the model's main runs, so any that stays shuts the face, and limits the growth by assumption. A lack of deposition by the precursor alone, or a window's upper end, is therefore no sign that it's stable. In the other limit, if its carbon can also become graphite with no barrier, which may be too easy, the precursor alone first goes on depositing at 250 °C in rev-vdW-DF2. Only bare C atoms and chains become graphite, so any other fragments can jam the face, and delay that by over 100 K. RhCl3 (which is assumed to be as volatile as RhI3) leaves as fast as its vapour pressure in the model allows at 475 to 650 °C in rev-vdW-DF2; 550 to 650 °C in r²SCAN+rVV10; 525 to 650 °C in optB88-vdW. That rate is an upper bound, and the pressure can be several powers of ten off, so any etching, onset or end of growth there is unsure.", "rev-vdW-DF2": 175.0, "r²SCAN+rVV10": 200.0, "optB88-vdW": 200.0}, {"member": "[RhCl(PF3)2]2", "note": "With shared crowding, 150 K. RhCl3 (which is assumed to be as volatile as RhI3) leaves as fast as its vapour pressure in the model allows at 550 to 625 °C in r²SCAN+rVV10; 525 °C in optB88-vdW. That rate is an upper bound, and the pressure can be several powers of ten off, so any etching, onset or end of growth there is unsure.", "rev-vdW-DF2": 175.0, "r²SCAN+rVV10": 150.0, "optB88-vdW": 175.0}]}]}